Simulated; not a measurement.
{"series": "Thermal ALD on Ru(0001) with HCOOH", "what_changes": "the metal's precursor", "about": "These values are gathered from the members' own records, and the series may have further members that aren't given here. A pair of members is compared in the methods that have both. The methods disagree on it if two put it in opposite orders, each by more than any stated margin, and it's otherwise too close to tell if one is within that margin. Signs are counted likewise. A percentage is null where the mean size is within the margin. Agreement between methods doesn't show that they're right.", "quantities": [{"quantity": "the lowest temperature at which the film grows, limited or not, in K", "methods_and_checks": ["Our own mean-field simulations of thermal ALD on one face of the film, every 25 °C from 50 to 650 °C, with rate constants from plane-wave DFT: rev-vdW-DF2's structures and vibrations, and each functional's single points. The model has only the film's own surface and buries free carbon only where a quantity says so, so it can miss the decomposition that ends a real window. It assumes that by-products never return, so that an uphill cycle can run, that a dose of Si or B limits itself, and that just one layer of a compound film can react in a cycle, and mixes freely. It also assumes that H and a co-reactant's own species don't crowd the precursor's, though in DFT's layers they do. Many windows rest on that, so a note gives rev-vdW-DF2's value with shared crowding where it differs. Each cycle has its own list of steps, whose choice can change a carbon-bearing precursor's growth hundreds of times, and decide whether there is any. A full layer can jam, since a step's products need their whole size in it, which can give a false lack of growth. Growth can be very sensitive to those sizes: making one residue 7% smaller cut one cycle's a hundredfold, and giving fragments that differ only in H their own sizes, in place of one, moved some onsets by over 200 K, in several functionals alike. Growth counts as the film's where it's near its composition, the precursor doesn't go on depositing with its residues, and no one foreign solid stays favoured, with over one atom a nm² of its foreign elements on the face, through all the doses (in unlimited growth, the precursor's) of the last cycle, or of most of the last ones where they swing. One usually is after some dose, so a real film may be impure. Growth doesn't count as self-limited where a longer dose of the precursor, or of a co-reactant with Al or Zn, was found to raise the deposit steeply, to several layers. All four functionals put every checked deposition from a halide, a carbonyl or RuO4 too far uphill, by about half of its enthalpy's mean size, so a lack of growth, or etching, may be false even where they agree. This model missed our pass mark against published processes (70% of each outcome right, and temperatures within 50 K, better than guessing their median and 75% in order). So did an earlier version, whose cases guided its changes. It ran at its own doses, on flat faces, and is fitted to no case, but wasn't built blind to any. Growth counted, self-limited or not, at any temperature that the paper tried, unless one foreign solid stayed favoured. The figures are rev-vdW-DF2's. Its new cases are too few for a pass. Of 6 processes that grew the metal, it grew it in 3, but all of those are just old cases with one more dose. In 6 that grew an oxide or a nitride, it grew no metal, but nothing else either. For 7 precursors, its temperatures of decomposition were a mean 219 K from the published ones (42% of the absolute temperature; +162 K with its sign), or 120 K (23%; +40 K) if their carbon can become graphite, against 85 K for guessing their median. Many of the published ones are only upper bounds, and one is disputed. On the old cases, which are no test of the changes, it grew the metal in 19 of the 24 that did (RPBE in 4, and rev-vdW-DF2 in 2 if every adsorbate crowds every other), and wrongly in 3 of the 11 that didn't. It was off by 78 K (16%; +58 K) in 18 lowest reported temperatures of growth, against 47 K for guessing, and by 267 K (50%; +255 K) in 8 of decomposition, or 126 K (24%; +37 K) with graphite, against 86 K. Temperatures outside 50 to 650 °C count as those ends, and without graphite 9 of the 15 precursors didn't decompose below 650 °C. Most of the processes that grew the metal burn the ligands of Ru, Rh or Ir, and none confirms the model's growth from a chloride, or of a silicide or an aluminide. The model also missed our pass mark on published processes for Co, Cu, Ni, Pt, W and four nitrides, with no silicide or aluminide among them. They were listed beforehand, but the model was then changed after runs on closely related cycles, and a few weren't calculated. In rev-vdW-DF2 it grew the metal in 13 of 15 that did (7 if every adsorbate crowds every other, and 4 in RPBE), though two of those were only a Cu precursor's own decomposition. The count stayed at 13 until more of nitrogen's steps were added, which made it 14, but that came after these results had been seen, so the gain is no test. It grew the metal in just 2 of 12 more that had been set aside as poorer tests. It grew a conducting nitride in 2 of 10 that did, and only from 450 °C. Of 28 that gave an oxide, another nitride or nothing, it wrongly grew the conductor in 11 (4 with that crowding), and nothing in 14. With O₂ or O₃ as the only co-reactant, all 12 processes of Co, Cu, Ni and W really gave oxides, but it gave the metal in 7. It was off by a mean 122 K (23% of the absolute temperature; +89 K with its sign) in 11 lowest reported temperatures of growth, most of all on the nitrides, against 79 K for guessing their median. In 11 temperatures of decomposition, many only bounds and none on Cu or Ni, it was off by 264 K (51%; +264 K), or 135 K (26%; +84 K) with graphite, against 66 K. Those figures count as 650 °C the 2 that didn't grow below that, and the 7 that didn't decompose (1 with graphite)."], "members": [{"member": "Ru(C2H5)Cp(CO)2", "note": "With shared crowding, 748 K. How much of it would form wasn't calculated. At 400 °C rev-vdW-DF2 favours solid C after Ru(C2H5)Cp(CO)2, by 0.91 eV an atom. The model keeps such atoms on top, for another dose to remove, so a real film may be less pure, or that solid. The precursor's carbon has no sink in the model's main runs, so any that stays shuts the face, and limits the growth by assumption. A lack of deposition by the precursor alone, or a window's upper end, is therefore no sign that it's stable. In the other limit, if its carbon can also become graphite with no barrier, which may be too easy, the precursor alone first goes on depositing at 375 °C in rev-vdW-DF2.", "rev-vdW-DF2": 673.0, "optB88-vdW": 673.0}, {"member": "Ru(C6H6)(chd)", "note": "None up to 923 K in RPBE. With shared crowding, none. How much of it would form wasn't calculated. At 400 °C rev-vdW-DF2 favours solid C after Ru(C6H6)(chd), by 0.75 eV an atom. The model keeps such atoms on top, for another dose to remove, so a real film may be less pure, or that solid. The precursor's carbon has no sink in the model's main runs, so any that stays shuts the face, and limits the growth by assumption. A lack of deposition by the precursor alone, or a window's upper end, is therefore no sign that it's stable. In the other limit, if its carbon can also become graphite with no barrier, which may be too easy, the precursor alone first goes on depositing at 50 °C in rev-vdW-DF2. Growth counts as self-limited at 125 and 325 to 650 °C in rev-vdW-DF2; 325 to 650 °C in r²SCAN+rVV10, though it's unlimited at a lower temperature. Only thresholds tell the two apart, so it may still rise in step with the dose. ", "rev-vdW-DF2": 673.0, "optB88-vdW": 673.0}, {"member": "Ru(C6H6)(tmm)", "note": "None up to 923 K in RPBE. How much of it would form wasn't calculated. At 400 °C rev-vdW-DF2 favours solid C after Ru(C6H6)(tmm), by 0.89 eV an atom. The model keeps such atoms on top, for another dose to remove, so a real film may be less pure, or that solid. The precursor's carbon has no sink in the model's main runs, so any that stays shuts the face, and limits the growth by assumption. A lack of deposition by the precursor alone, or a window's upper end, is therefore no sign that it's stable. In the other limit, if its carbon can also become graphite with no barrier, which may be too easy, the precursor alone first goes on depositing at 275 °C in rev-vdW-DF2."}, {"member": "Ru(CH2CHCH2)2(cod)", "note": "None up to 923 K in RPBE. With shared crowding, none. How much of it would form wasn't calculated. At 400 °C rev-vdW-DF2 favours solid C after Ru(CH2CHCH2)2(cod), by 0.85 eV an atom. The model keeps such atoms on top, for another dose to remove, so a real film may be less pure, or that solid. The precursor's carbon has no sink in the model's main runs, so any that stays shuts the face, and limits the growth by assumption. A lack of deposition by the precursor alone, or a window's upper end, is therefore no sign that it's stable. In the other limit, if its carbon can also become graphite with no barrier, which may be too easy, the precursor alone first goes on depositing at 350 °C in rev-vdW-DF2.", "rev-vdW-DF2": 673.0, "optB88-vdW": 673.0}, {"member": "Ru(CH2CHCHCH2)(CO)3", "note": "How much of it would form wasn't calculated. At 400 °C rev-vdW-DF2 favours solid C after Ru(CH2CHCHCH2)(CO)3, by 1.00 eV an atom. The model keeps such atoms on top, for another dose to remove, so a real film may be less pure, or that solid. As the precursor lands, a ligand already lets go of much of its hold on the metal, so its binding includes that, and its first barriers aren't those of the whole molecule. Whether a search finds such a form is partly chance, and can make similar precursors' binding differ by over 2 eV. The precursor's carbon has no sink in the model's main runs, so any that stays shuts the face, and limits the growth by assumption. A lack of deposition by the precursor alone, or a window's upper end, is therefore no sign that it's stable. In the other limit, if its carbon can also become graphite with no barrier, which may be too easy, the precursor alone first goes on depositing at 250 °C in rev-vdW-DF2.", "RPBE": 873.0}, {"member": "Ru(CH2CHCHCH2)(PhEt)", "note": "With shared crowding, 798 K. How much of it would form wasn't calculated. At 400 °C rev-vdW-DF2 favours solid C after Ru(CH2CHCHCH2)(PhEt), by 0.87 eV an atom. The model keeps such atoms on top, for another dose to remove, so a real film may be less pure, or that solid. As the precursor lands, a ligand already lets go of much of its hold on the metal, so its binding includes that, and its first barriers aren't those of the whole molecule. Whether a search finds such a form is partly chance, and can make similar precursors' binding differ by over 2 eV. The precursor's carbon has no sink in the model's main runs, so any that stays shuts the face, and limits the growth by assumption. A lack of deposition by the precursor alone, or a window's upper end, is therefore no sign that it's stable. In the other limit, if its carbon can also become graphite with no barrier, which may be too easy, the precursor alone first goes on depositing at 200 °C in rev-vdW-DF2.", "rev-vdW-DF2": 673.0, "optB88-vdW": 673.0}, {"member": "Ru(CH3)Cp(CO)2", "note": "With shared crowding, 748 K. How much of it would form wasn't calculated. At 400 °C, in most or all of the last cycles, rev-vdW-DF2 favours solid C after Ru(CH3)Cp(CO)2, by 1.07 eV an atom. The model keeps such atoms on top, for another dose to remove, so a real film may be less pure, or that solid. The precursor's carbon has no sink in the model's main runs, so any that stays shuts the face, and limits the growth by assumption. A lack of deposition by the precursor alone, or a window's upper end, is therefore no sign that it's stable. In the other limit, if its carbon can also become graphite with no barrier, which may be too easy, the precursor alone first goes on depositing at 400 °C in rev-vdW-DF2. At 400 °C in rev-vdW-DF2; 350 to 400 °C in optB88-vdW the cycles don't settle, but swing, and their mean is given. Such swings need the model's uniform layer, and may not be real.", "rev-vdW-DF2": 673.0, "optB88-vdW": 673.0, "RPBE": 698.0}, {"member": "Ru(CO)5", "note": "Perhaps lower in optB88-vdW and RPBE. The precursor's carbon has no sink in the model's main runs, so any that stays shuts the face, and limits the growth by assumption. A lack of deposition by the precursor alone, or a window's upper end, is therefore no sign that it's stable. In the other limit, if its carbon can also become graphite with no barrier, which may be too easy, the precursor alone first goes on depositing at 75 °C in rev-vdW-DF2.", "rev-vdW-DF2": 348.0}, {"member": "Ru(EtCp)(dmpd)", "note": "None up to 923 K in RPBE. With shared crowding, none. How much of it would form wasn't calculated. At 400 °C rev-vdW-DF2 favours solid C after Ru(EtCp)(dmpd), by 0.79 eV an atom. The model keeps such atoms on top, for another dose to remove, so a real film may be less pure, or that solid. The precursor's carbon has no sink in the model's main runs, so any that stays shuts the face, and limits the growth by assumption. A lack of deposition by the precursor alone, or a window's upper end, is therefore no sign that it's stable. In the other limit, if its carbon can also become graphite with no barrier, which may be too easy, the precursor alone first goes on depositing at 250 °C in rev-vdW-DF2. At 325 °C in rev-vdW-DF2; 325 °C in r²SCAN+rVV10 the cycles don't settle, but swing, and their mean is given. Such swings need the model's uniform layer, and may not be real.", "rev-vdW-DF2": 673.0, "optB88-vdW": 673.0}, {"member": "Ru(EtCp)2", "note": "None up to 923 K in RPBE. With shared crowding, none. How much of it would form wasn't calculated. At 400 °C rev-vdW-DF2 favours solid C after Ru(EtCp)2, by 0.67 eV an atom. The model keeps such atoms on top, for another dose to remove, so a real film may be less pure, or that solid. The precursor's carbon has no sink in the model's main runs, so any that stays shuts the face, and limits the growth by assumption. A lack of deposition by the precursor alone, or a window's upper end, is therefore no sign that it's stable. In the other limit, if its carbon can also become graphite with no barrier, which may be too easy, the precursor alone first goes on depositing at 250 °C in rev-vdW-DF2.", "rev-vdW-DF2": 673.0, "optB88-vdW": 673.0}, {"member": "Ru(Me-amd)2(CO)2", "note": "None up to 923 K in RPBE. With shared crowding, none. How much of it would form wasn't calculated. At 400 °C rev-vdW-DF2 favours solid C after Ru(Me-amd)2(CO)2, by 0.97 eV an atom. The model keeps such atoms on top, for another dose to remove, so a real film may be less pure, or that solid. As the precursor lands, a ligand already lets go of much of its hold on the metal, so its binding includes that, and its first barriers aren't those of the whole molecule. Whether a search finds such a form is partly chance, and can make similar precursors' binding differ by over 2 eV. The precursor's carbon has no sink in the model's main runs, so any that stays shuts the face, and limits the growth by assumption. A lack of deposition by the precursor alone, or a window's upper end, is therefore no sign that it's stable. In the other limit, if its carbon can also become graphite with no barrier, which may be too easy, the precursor alone first goes on depositing at 175 °C in rev-vdW-DF2."}, {"member": "Ru(MeCp)2", "note": "None up to 923 K in RPBE. With shared crowding, none. How much of it would form wasn't calculated. The precursor's carbon has no sink in the model's main runs, so any that stays shuts the face, and limits the growth by assumption. A lack of deposition by the precursor alone, or a window's upper end, is therefore no sign that it's stable. In the other limit, if its carbon can also become graphite with no barrier, which may be too easy, the precursor alone first goes on depositing at 375 °C in rev-vdW-DF2.", "rev-vdW-DF2": 723.0, "optB88-vdW": 698.0}, {"member": "Ru(PF3)5", "note": "None up to 923 K in rev-vdW-DF2, r²SCAN+rVV10, optB88-vdW and RPBE."}, {"member": "Ru(PhEt)(chd)", "note": "None up to 923 K in RPBE. With shared crowding, none. How much of it would form wasn't calculated. At 400 °C rev-vdW-DF2 favours solid C after Ru(PhEt)(chd), by 0.87 eV an atom. The model keeps such atoms on top, for another dose to remove, so a real film may be less pure, or that solid. The precursor's carbon has no sink in the model's main runs, so any that stays shuts the face, and limits the growth by assumption. A lack of deposition by the precursor alone, or a window's upper end, is therefore no sign that it's stable. In the other limit, if its carbon can also become graphite with no barrier, which may be too easy, the precursor alone first goes on depositing at 225 °C in rev-vdW-DF2. At 425 °C in r²SCAN+rVV10; 375 °C in optB88-vdW the cycles don't settle, but swing, and their mean is given. Such swings need the model's uniform layer, and may not be real.", "rev-vdW-DF2": 673.0, "optB88-vdW": 673.0}, {"member": "Ru(acac)2(CO)2", "note": "None up to 923 K in RPBE. With shared crowding, none. How much of it would form wasn't calculated. At 400 °C rev-vdW-DF2 favours solid C after Ru(acac)2(CO)2, by 0.89 eV an atom. The model keeps such atoms on top, for another dose to remove, so a real film may be less pure, or that solid. The precursor's carbon has no sink in the model's main runs, so any that stays shuts the face, and limits the growth by assumption. A lack of deposition by the precursor alone, or a window's upper end, is therefore no sign that it's stable. In the other limit, if its carbon can also become graphite with no barrier, which may be too easy, the precursor alone first goes on depositing at 175 °C in rev-vdW-DF2."}, {"member": "Ru(acac)3", "note": "None up to 923 K in RPBE. With shared crowding, none. How much of it would form wasn't calculated. At 400 °C rev-vdW-DF2 favours solid C after Ru(acac)3, by 0.80 eV an atom. The model keeps such atoms on top, for another dose to remove, so a real film may be less pure, or that solid. The precursor's carbon has no sink in the model's main runs, so any that stays shuts the face, and limits the growth by assumption. A lack of deposition by the precursor alone, or a window's upper end, is therefore no sign that it's stable. In the other limit, if its carbon can also become graphite with no barrier, which may be too easy, the precursor alone first goes on depositing at 175 °C in rev-vdW-DF2."}, {"member": "Ru(chd)(CO)3", "note": "None up to 923 K in rev-vdW-DF2 and optB88-vdW. How much of it would form wasn't calculated. The precursor's carbon has no sink in the model's main runs, so any that stays shuts the face, and limits the growth by assumption. A lack of deposition by the precursor alone, or a window's upper end, is therefore no sign that it's stable."}, {"member": "Ru(cod)(CO)3", "note": "With shared crowding, 748 K. How much of it would form wasn't calculated. At 400 °C rev-vdW-DF2 favours solid C after Ru(cod)(CO)3, by 1.04 eV an atom. The model keeps such atoms on top, for another dose to remove, so a real film may be less pure, or that solid. The precursor's carbon has no sink in the model's main runs, so any that stays shuts the face, and limits the growth by assumption. A lack of deposition by the precursor alone, or a window's upper end, is therefore no sign that it's stable. In the other limit, if its carbon can also become graphite with no barrier, which may be too easy, the precursor alone first goes on depositing at 325 °C in rev-vdW-DF2. At 325 °C in rev-vdW-DF2; 400 °C in optB88-vdW the cycles don't settle, but swing, and their mean is given. Such swings need the model's uniform layer, and may not be real.", "rev-vdW-DF2": 673.0, "optB88-vdW": 698.0, "RPBE": 798.0}, {"member": "Ru(cymene)(chd)", "note": "None up to 923 K in RPBE. With shared crowding, none. How much of it would form wasn't calculated. At 400 °C rev-vdW-DF2 favours solid C after Ru(cymene)(chd), by 0.85 eV an atom. The model keeps such atoms on top, for another dose to remove, so a real film may be less pure, or that solid. The precursor's carbon has no sink in the model's main runs, so any that stays shuts the face, and limits the growth by assumption. A lack of deposition by the precursor alone, or a window's upper end, is therefore no sign that it's stable. In the other limit, if its carbon can also become graphite with no barrier, which may be too easy, the precursor alone first goes on depositing at 250 °C in rev-vdW-DF2.", "rev-vdW-DF2": 673.0, "optB88-vdW": 673.0}, {"member": "Ru(cymene)(tmm)", "note": "None up to 923 K in RPBE. With shared crowding, none. How much of it would form wasn't calculated. At 400 °C rev-vdW-DF2 favours solid C after Ru(cymene)(tmm), by 0.79 eV an atom. The model keeps such atoms on top, for another dose to remove, so a real film may be less pure, or that solid. The precursor's carbon has no sink in the model's main runs, so any that stays shuts the face, and limits the growth by assumption. A lack of deposition by the precursor alone, or a window's upper end, is therefore no sign that it's stable. In the other limit, if its carbon can also become graphite with no barrier, which may be too easy, the precursor alone first goes on depositing at 250 °C in rev-vdW-DF2.", "rev-vdW-DF2": 673.0}, {"member": "Ru(dmbd)(CO)3", "note": "How much of it would form wasn't calculated. At 400 °C rev-vdW-DF2 favours solid C after Ru(dmbd)(CO)3, by 1.08 eV an atom. The model keeps such atoms on top, for another dose to remove, so a real film may be less pure, or that solid. The precursor's carbon has no sink in the model's main runs, so any that stays shuts the face, and limits the growth by assumption. A lack of deposition by the precursor alone, or a window's upper end, is therefore no sign that it's stable. In the other limit, if its carbon can also become graphite with no barrier, which may be too easy, the precursor alone first goes on depositing at 275 °C in rev-vdW-DF2.", "RPBE": 698.0}, {"member": "Ru(dmpd)2", "note": "None up to 923 K in RPBE. With shared crowding, none. How much of it would form wasn't calculated. At 400 °C rev-vdW-DF2 favours solid C after Ru(dmpd)2, by 1.02 eV an atom. The model keeps such atoms on top, for another dose to remove, so a real film may be less pure, or that solid. The precursor's carbon has no sink in the model's main runs, so any that stays shuts the face, and limits the growth by assumption. A lack of deposition by the precursor alone, or a window's upper end, is therefore no sign that it's stable. In the other limit, if its carbon can also become graphite with no barrier, which may be too easy, the precursor alone first goes on depositing at 200 °C in rev-vdW-DF2."}, {"member": "Ru(hfac)2(CO)2", "note": "None up to 923 K in RPBE. With shared crowding, none. How much of it would form wasn't calculated. At 400 °C rev-vdW-DF2 favours solid C after Ru(hfac)2(CO)2, by 0.33 eV an atom. The model keeps such atoms on top, for another dose to remove, so a real film may be less pure, or that solid. The precursor's carbon has no sink in the model's main runs, so any that stays shuts the face, and limits the growth by assumption. A lack of deposition by the precursor alone, or a window's upper end, is therefore no sign that it's stable. In the other limit, if its carbon can also become graphite with no barrier, which may be too easy, the precursor alone still stops up to 650 °C in rev-vdW-DF2. Other residues, or fragments that don't reach bare C, can still shut the face, so that is no sign of stability either."}, {"member": "Ru(tmm)(CO)3", "note": "None up to 923 K in r²SCAN+rVV10 and optB88-vdW. With shared crowding, none. How much of it would form wasn't calculated. At 375 °C rev-vdW-DF2 favours solid C after Ru(tmm)(CO)3, by 1.13 eV an atom. The model keeps such atoms on top, for another dose to remove, so a real film may be less pure, or that solid. The precursor's carbon has no sink in the model's main runs, so any that stays shuts the face, and limits the growth by assumption. A lack of deposition by the precursor alone, or a window's upper end, is therefore no sign that it's stable. In the other limit, if its carbon can also become graphite with no barrier, which may be too easy, the precursor alone first goes on depositing at 300 °C in rev-vdW-DF2.", "RPBE": 723.0}, {"member": "Ru3(CO)12", "note": "Perhaps lower in RPBE. How much of it would form wasn't calculated. The precursor's carbon has no sink in the model's main runs, so any that stays shuts the face, and limits the growth by assumption. A lack of deposition by the precursor alone, or a window's upper end, is therefore no sign that it's stable.", "rev-vdW-DF2": 348.0, "optB88-vdW": 598.0}, {"member": "RuCl4", "note": "RuCl3 (which is assumed to be as volatile as RuI3) leaves as fast as its vapour pressure in the model allows at 400 to 600 °C in rev-vdW-DF2; 350 to 600 °C in r²SCAN+rVV10; 425 to 650 °C in optB88-vdW. That rate is an upper bound, and the pressure can be several powers of ten off, so any etching, onset or end of growth there is unsure. Each functional takes free RuCl4 at its own lowest spin, with 0 unpaired electrons in rev-vdW-DF2, but 4 in r²SCAN+rVV10. On the face they all began from rev-vdW-DF2's spin, so one that favours another may bind it too weakly, by up to several tenths of an eV.", "rev-vdW-DF2": 498.0, "optB88-vdW": 498.0, "RPBE": 573.0}, {"member": "RuCp2", "note": "None up to 923 K in RPBE. How much of it would form wasn't calculated. At 400 °C, in most or all of the last cycles, rev-vdW-DF2 favours solid C after RuCp2, by 0.91 eV an atom. The model keeps such atoms on top, for another dose to remove, so a real film may be less pure, or that solid. The precursor's carbon has no sink in the model's main runs, so any that stays shuts the face, and limits the growth by assumption. A lack of deposition by the precursor alone, or a window's upper end, is therefore no sign that it's stable. In the other limit, if its carbon can also become graphite with no barrier, which may be too easy, the precursor alone first goes on depositing at 375 °C in rev-vdW-DF2. At 400 °C in rev-vdW-DF2; 375 to 425 °C in optB88-vdW the cycles don't settle, but swing, and their mean is given. Such swings need the model's uniform layer, and may not be real.", "rev-vdW-DF2": 673.0, "optB88-vdW": 698.0}, {"member": "RuF5", "note": "None up to 923 K in r²SCAN+rVV10 and RPBE. At 150 °C rev-vdW-DF2 favours solid RuO2 after RuF5, by 0.06 eV an atom. The model keeps such atoms on top, for another dose to remove, so a real film may be less pure, or that solid. That rate is an upper bound, and the pressure can be several powers of ten off, so any etching, onset or end of growth there is unsure. At 125 °C in rev-vdW-DF2 the face grows under a layer of RuF3*, whose volatility is assumed and whose size is rough, so that growth may be false.", "rev-vdW-DF2": 398.0, "optB88-vdW": 423.0}, {"member": "RuH2(PF3)4", "note": "None up to 923 K in RPBE. How much of it would form wasn't calculated. ", "rev-vdW-DF2": 348.0}, {"member": "RuO4", "note": "None up to 923 K in RPBE. At 325 °C rev-vdW-DF2 favours solid RuO2 after RuO4, by 0.19 eV an atom. The model keeps such atoms on top, for another dose to remove, so a real film may be less pure, or that solid. RuO3 leaves as fast as its vapour pressure in the model allows at 425 to 650 °C in rev-vdW-DF2; 625 to 650 °C in r²SCAN+rVV10; 450 to 650 °C in optB88-vdW. That rate is an upper bound, and the pressure can be several powers of ten off, so any etching, onset or end of growth there is unsure. Up to 400 °C the film is etched as RuO3 in only some functionals (375 to 400 °C in RPBE), so that may be their error. At 375 °C that gas's vapour pressure is about 1e-7 Pa in rev-vdW-DF2, 1e-12 Pa in r²SCAN+rVV10, 1e-7 Pa in optB88-vdW and 1e4 Pa in RPBE.", "rev-vdW-DF2": 498.0, "optB88-vdW": 448.0}, {"member": "RuOF4", "note": "None up to 923 K in r²SCAN+rVV10 and RPBE. The cycles already deposit from 423 K in optB88-vdW (solid RuO2), and only the favouring of that solid keeps this from counting. How much of it would form wasn't calculated. At 375 °C rev-vdW-DF2 favours solid RuO2 after RuOF4, by 0.37 eV an atom. The model keeps such atoms on top, for another dose to remove, so a real film may be less pure, or that solid. That rate is an upper bound, and the pressure can be several powers of ten off, so any etching, onset or end of growth there is unsure. At 150 °C in optB88-vdW the cycles don't settle, but swing, and their mean is given. Such swings need the model's uniform layer, and may not be real. Up to 400 °C the film is etched as RuOF3 (which is assumed to be as volatile as MoOF3) in only some functionals (350 to 400 °C in RPBE), so that may be their error.", "optB88-vdW": 448.0}, {"member": "[RuCl2(CO)3]2", "note": "At 275 °C rev-vdW-DF2 favours solid RuO2 after [RuCl2(CO)3]2, by 0.04 eV an atom. The model keeps such atoms on top, for another dose to remove, so a real film may be less pure, or that solid. The precursor's carbon has no sink in the model's main runs, so any that stays shuts the face, and limits the growth by assumption. A lack of deposition by the precursor alone, or a window's upper end, is therefore no sign that it's stable. In the other limit, if its carbon can also become graphite with no barrier, which may be too easy, the precursor alone first goes on depositing at 300 °C in rev-vdW-DF2. RuCl3 (which is assumed to be as volatile as RuI3) leaves as fast as its vapour pressure in the model allows at 425 to 475 °C in rev-vdW-DF2; 375 to 550 °C in r²SCAN+rVV10; 425 to 525 °C in optB88-vdW. That rate is an upper bound, and the pressure can be several powers of ten off, so any etching, onset or end of growth there is unsure.", "rev-vdW-DF2": 523.0, "optB88-vdW": 523.0, "RPBE": 548.0}]}, {"quantity": "the lowest temperature at which the precursor by itself goes on depositing its metal, or a carbide, nitride, oxide or phosphide of it, in K", "methods_and_checks": ["Our own mean-field simulations of thermal ALD on one face of the film, every 25 °C from 50 to 650 °C, with rate constants from plane-wave DFT: rev-vdW-DF2's structures and vibrations, and each functional's single points. The model has only the film's own surface and buries free carbon only where a quantity says so, so it can miss the decomposition that ends a real window. It assumes that by-products never return, so that an uphill cycle can run, that a dose of Si or B limits itself, and that just one layer of a compound film can react in a cycle, and mixes freely. It also assumes that H and a co-reactant's own species don't crowd the precursor's, though in DFT's layers they do. Many windows rest on that, so a note gives rev-vdW-DF2's value with shared crowding where it differs. Each cycle has its own list of steps, whose choice can change a carbon-bearing precursor's growth hundreds of times, and decide whether there is any. A full layer can jam, since a step's products need their whole size in it, which can give a false lack of growth. Growth can be very sensitive to those sizes: making one residue 7% smaller cut one cycle's a hundredfold, and giving fragments that differ only in H their own sizes, in place of one, moved some onsets by over 200 K, in several functionals alike. Growth counts as the film's where it's near its composition, the precursor doesn't go on depositing with its residues, and no one foreign solid stays favoured, with over one atom a nm² of its foreign elements on the face, through all the doses (in unlimited growth, the precursor's) of the last cycle, or of most of the last ones where they swing. One usually is after some dose, so a real film may be impure. Growth doesn't count as self-limited where a longer dose of the precursor, or of a co-reactant with Al or Zn, was found to raise the deposit steeply, to several layers. All four functionals put every checked deposition from a halide, a carbonyl or RuO4 too far uphill, by about half of its enthalpy's mean size, so a lack of growth, or etching, may be false even where they agree. This model missed our pass mark against published processes (70% of each outcome right, and temperatures within 50 K, better than guessing their median and 75% in order). So did an earlier version, whose cases guided its changes. It ran at its own doses, on flat faces, and is fitted to no case, but wasn't built blind to any. Growth counted, self-limited or not, at any temperature that the paper tried, unless one foreign solid stayed favoured. The figures are rev-vdW-DF2's. Its new cases are too few for a pass. Of 6 processes that grew the metal, it grew it in 3, but all of those are just old cases with one more dose. In 6 that grew an oxide or a nitride, it grew no metal, but nothing else either. For 7 precursors, its temperatures of decomposition were a mean 219 K from the published ones (42% of the absolute temperature; +162 K with its sign), or 120 K (23%; +40 K) if their carbon can become graphite, against 85 K for guessing their median. Many of the published ones are only upper bounds, and one is disputed. On the old cases, which are no test of the changes, it grew the metal in 19 of the 24 that did (RPBE in 4, and rev-vdW-DF2 in 2 if every adsorbate crowds every other), and wrongly in 3 of the 11 that didn't. It was off by 78 K (16%; +58 K) in 18 lowest reported temperatures of growth, against 47 K for guessing, and by 267 K (50%; +255 K) in 8 of decomposition, or 126 K (24%; +37 K) with graphite, against 86 K. Temperatures outside 50 to 650 °C count as those ends, and without graphite 9 of the 15 precursors didn't decompose below 650 °C. Most of the processes that grew the metal burn the ligands of Ru, Rh or Ir, and none confirms the model's growth from a chloride, or of a silicide or an aluminide. The model also missed our pass mark on published processes for Co, Cu, Ni, Pt, W and four nitrides, with no silicide or aluminide among them. They were listed beforehand, but the model was then changed after runs on closely related cycles, and a few weren't calculated. In rev-vdW-DF2 it grew the metal in 13 of 15 that did (7 if every adsorbate crowds every other, and 4 in RPBE), though two of those were only a Cu precursor's own decomposition. The count stayed at 13 until more of nitrogen's steps were added, which made it 14, but that came after these results had been seen, so the gain is no test. It grew the metal in just 2 of 12 more that had been set aside as poorer tests. It grew a conducting nitride in 2 of 10 that did, and only from 450 °C. Of 28 that gave an oxide, another nitride or nothing, it wrongly grew the conductor in 11 (4 with that crowding), and nothing in 14. With O₂ or O₃ as the only co-reactant, all 12 processes of Co, Cu, Ni and W really gave oxides, but it gave the metal in 7. It was off by a mean 122 K (23% of the absolute temperature; +89 K with its sign) in 11 lowest reported temperatures of growth, most of all on the nitrides, against 79 K for guessing their median. In 11 temperatures of decomposition, many only bounds and none on Cu or Ni, it was off by 264 K (51%; +264 K), or 135 K (26%; +84 K) with graphite, against 66 K. Those figures count as 650 °C the 2 that didn't grow below that, and the 7 that didn't decompose (1 with graphite)."], "members": [{"member": "Ru(C2H5)Cp(CO)2", "note": "No temperature can be given in rev-vdW-DF2, r²SCAN+rVV10, optB88-vdW and RPBE. The precursor's carbon has no sink in the model's main runs, so any that stays shuts the face, and limits the growth by assumption. A lack of deposition by the precursor alone, or a window's upper end, is therefore no sign that it's stable. In the other limit, if its carbon can also become graphite with no barrier, which may be too easy, the precursor alone first goes on depositing at 375 °C in rev-vdW-DF2."}, {"member": "Ru(C6H6)(chd)", "note": "No temperature can be given in RPBE. Perhaps lower in rev-vdW-DF2, r²SCAN+rVV10 and optB88-vdW. The precursor's carbon has no sink in the model's main runs, so any that stays shuts the face, and limits the growth by assumption. A lack of deposition by the precursor alone, or a window's upper end, is therefore no sign that it's stable. In the other limit, if its carbon can also become graphite with no barrier, which may be too easy, the precursor alone first goes on depositing at 50 °C in rev-vdW-DF2."}, {"member": "Ru(C6H6)(tmm)", "note": "No temperature can be given in rev-vdW-DF2, r²SCAN+rVV10, optB88-vdW and RPBE. The precursor's carbon has no sink in the model's main runs, so any that stays shuts the face, and limits the growth by assumption. A lack of deposition by the precursor alone, or a window's upper end, is therefore no sign that it's stable. In the other limit, if its carbon can also become graphite with no barrier, which may be too easy, the precursor alone first goes on depositing at 275 °C in rev-vdW-DF2."}, {"member": "Ru(CH2CHCH2)2(cod)", "note": "No temperature can be given in rev-vdW-DF2, r²SCAN+rVV10, optB88-vdW and RPBE. The precursor's carbon has no sink in the model's main runs, so any that stays shuts the face, and limits the growth by assumption. A lack of deposition by the precursor alone, or a window's upper end, is therefore no sign that it's stable. In the other limit, if its carbon can also become graphite with no barrier, which may be too easy, the precursor alone first goes on depositing at 350 °C in rev-vdW-DF2."}, {"member": "Ru(CH2CHCHCH2)(CO)3", "note": "No temperature can be given in r²SCAN+rVV10 and RPBE. With shared crowding, 873 K. As the precursor lands, a ligand already lets go of much of its hold on the metal, so its binding includes that, and its first barriers aren't those of the whole molecule. Whether a search finds such a form is partly chance, and can make similar precursors' binding differ by over 2 eV. The precursor's carbon has no sink in the model's main runs, so any that stays shuts the face, and limits the growth by assumption. A lack of deposition by the precursor alone, or a window's upper end, is therefore no sign that it's stable. In the other limit, if its carbon can also become graphite with no barrier, which may be too easy, the precursor alone first goes on depositing at 250 °C in rev-vdW-DF2.", "rev-vdW-DF2": 898.0}, {"member": "Ru(CH2CHCHCH2)(PhEt)", "note": "No temperature can be given in rev-vdW-DF2, r²SCAN+rVV10, optB88-vdW and RPBE. As the precursor lands, a ligand already lets go of much of its hold on the metal, so its binding includes that, and its first barriers aren't those of the whole molecule. Whether a search finds such a form is partly chance, and can make similar precursors' binding differ by over 2 eV. The precursor's carbon has no sink in the model's main runs, so any that stays shuts the face, and limits the growth by assumption. A lack of deposition by the precursor alone, or a window's upper end, is therefore no sign that it's stable. In the other limit, if its carbon can also become graphite with no barrier, which may be too easy, the precursor alone first goes on depositing at 200 °C in rev-vdW-DF2."}, {"member": "Ru(CH3)Cp(CO)2", "note": "No temperature can be given in rev-vdW-DF2, r²SCAN+rVV10, optB88-vdW and RPBE. The precursor's carbon has no sink in the model's main runs, so any that stays shuts the face, and limits the growth by assumption. A lack of deposition by the precursor alone, or a window's upper end, is therefore no sign that it's stable. In the other limit, if its carbon can also become graphite with no barrier, which may be too easy, the precursor alone first goes on depositing at 400 °C in rev-vdW-DF2."}, {"member": "Ru(CO)5", "note": "Perhaps lower in optB88-vdW and RPBE. The precursor's carbon has no sink in the model's main runs, so any that stays shuts the face, and limits the growth by assumption. A lack of deposition by the precursor alone, or a window's upper end, is therefore no sign that it's stable. In the other limit, if its carbon can also become graphite with no barrier, which may be too easy, the precursor alone first goes on depositing at 75 °C in rev-vdW-DF2.", "rev-vdW-DF2": 348.0, "r²SCAN+rVV10": 398.0}, {"member": "Ru(EtCp)(dmpd)", "note": "No temperature can be given in rev-vdW-DF2, r²SCAN+rVV10, optB88-vdW and RPBE. The precursor's carbon has no sink in the model's main runs, so any that stays shuts the face, and limits the growth by assumption. A lack of deposition by the precursor alone, or a window's upper end, is therefore no sign that it's stable. In the other limit, if its carbon can also become graphite with no barrier, which may be too easy, the precursor alone first goes on depositing at 250 °C in rev-vdW-DF2."}, {"member": "Ru(EtCp)2", "note": "No temperature can be given in rev-vdW-DF2, r²SCAN+rVV10, optB88-vdW and RPBE. The precursor's carbon has no sink in the model's main runs, so any that stays shuts the face, and limits the growth by assumption. A lack of deposition by the precursor alone, or a window's upper end, is therefore no sign that it's stable. In the other limit, if its carbon can also become graphite with no barrier, which may be too easy, the precursor alone first goes on depositing at 250 °C in rev-vdW-DF2."}, {"member": "Ru(Me-amd)2(CO)2", "note": "No temperature can be given in rev-vdW-DF2, r²SCAN+rVV10, optB88-vdW and RPBE. As the precursor lands, a ligand already lets go of much of its hold on the metal, so its binding includes that, and its first barriers aren't those of the whole molecule. Whether a search finds such a form is partly chance, and can make similar precursors' binding differ by over 2 eV. The precursor's carbon has no sink in the model's main runs, so any that stays shuts the face, and limits the growth by assumption. A lack of deposition by the precursor alone, or a window's upper end, is therefore no sign that it's stable. In the other limit, if its carbon can also become graphite with no barrier, which may be too easy, the precursor alone first goes on depositing at 175 °C in rev-vdW-DF2."}, {"member": "Ru(MeCp)2", "note": "No temperature can be given in rev-vdW-DF2, r²SCAN+rVV10, optB88-vdW and RPBE. The precursor's carbon has no sink in the model's main runs, so any that stays shuts the face, and limits the growth by assumption. A lack of deposition by the precursor alone, or a window's upper end, is therefore no sign that it's stable. In the other limit, if its carbon can also become graphite with no barrier, which may be too easy, the precursor alone first goes on depositing at 375 °C in rev-vdW-DF2."}, {"member": "Ru(PF3)5", "note": "None up to 923 K in rev-vdW-DF2 and RPBE.", "r²SCAN+rVV10": 748.0}, {"member": "Ru(PhEt)(chd)", "note": "No temperature can be given in rev-vdW-DF2, r²SCAN+rVV10 and RPBE. The precursor's carbon has no sink in the model's main runs, so any that stays shuts the face, and limits the growth by assumption. A lack of deposition by the precursor alone, or a window's upper end, is therefore no sign that it's stable. In the other limit, if its carbon can also become graphite with no barrier, which may be too easy, the precursor alone first goes on depositing at 225 °C in rev-vdW-DF2.", "optB88-vdW": 773.0}, {"member": "Ru(acac)2(CO)2", "note": "No temperature can be given in rev-vdW-DF2, r²SCAN+rVV10, optB88-vdW and RPBE. The precursor's carbon has no sink in the model's main runs, so any that stays shuts the face, and limits the growth by assumption. A lack of deposition by the precursor alone, or a window's upper end, is therefore no sign that it's stable. In the other limit, if its carbon can also become graphite with no barrier, which may be too easy, the precursor alone first goes on depositing at 175 °C in rev-vdW-DF2."}, {"member": "Ru(acac)3", "note": "No temperature can be given in rev-vdW-DF2, r²SCAN+rVV10, optB88-vdW and RPBE. The precursor's carbon has no sink in the model's main runs, so any that stays shuts the face, and limits the growth by assumption. A lack of deposition by the precursor alone, or a window's upper end, is therefore no sign that it's stable. In the other limit, if its carbon can also become graphite with no barrier, which may be too easy, the precursor alone first goes on depositing at 175 °C in rev-vdW-DF2."}, {"member": "Ru(chd)(CO)3", "note": "The precursor's carbon has no sink in the model's main runs, so any that stays shuts the face, and limits the growth by assumption. A lack of deposition by the precursor alone, or a window's upper end, is therefore no sign that it's stable.", "optB88-vdW": 348.0}, {"member": "Ru(cod)(CO)3", "note": "No temperature can be given in rev-vdW-DF2, r²SCAN+rVV10 and RPBE. The precursor's carbon has no sink in the model's main runs, so any that stays shuts the face, and limits the growth by assumption. A lack of deposition by the precursor alone, or a window's upper end, is therefore no sign that it's stable. In the other limit, if its carbon can also become graphite with no barrier, which may be too easy, the precursor alone first goes on depositing at 325 °C in rev-vdW-DF2.", "optB88-vdW": 923.0}, {"member": "Ru(cymene)(chd)", "note": "No temperature can be given in rev-vdW-DF2, r²SCAN+rVV10, optB88-vdW and RPBE. The precursor's carbon has no sink in the model's main runs, so any that stays shuts the face, and limits the growth by assumption. A lack of deposition by the precursor alone, or a window's upper end, is therefore no sign that it's stable. In the other limit, if its carbon can also become graphite with no barrier, which may be too easy, the precursor alone first goes on depositing at 250 °C in rev-vdW-DF2."}, {"member": "Ru(cymene)(tmm)", "note": "No temperature can be given in rev-vdW-DF2, r²SCAN+rVV10, optB88-vdW and RPBE. The precursor's carbon has no sink in the model's main runs, so any that stays shuts the face, and limits the growth by assumption. A lack of deposition by the precursor alone, or a window's upper end, is therefore no sign that it's stable. In the other limit, if its carbon can also become graphite with no barrier, which may be too easy, the precursor alone first goes on depositing at 250 °C in rev-vdW-DF2."}, {"member": "Ru(dmbd)(CO)3", "note": "No temperature can be given in RPBE. The precursor's carbon has no sink in the model's main runs, so any that stays shuts the face, and limits the growth by assumption. A lack of deposition by the precursor alone, or a window's upper end, is therefore no sign that it's stable. In the other limit, if its carbon can also become graphite with no barrier, which may be too easy, the precursor alone first goes on depositing at 275 °C in rev-vdW-DF2.", "rev-vdW-DF2": 698.0, "r²SCAN+rVV10": 723.0, "optB88-vdW": 673.0}, {"member": "Ru(dmpd)2", "note": "No temperature can be given in rev-vdW-DF2, r²SCAN+rVV10, optB88-vdW and RPBE. The precursor's carbon has no sink in the model's main runs, so any that stays shuts the face, and limits the growth by assumption. A lack of deposition by the precursor alone, or a window's upper end, is therefore no sign that it's stable. In the other limit, if its carbon can also become graphite with no barrier, which may be too easy, the precursor alone first goes on depositing at 200 °C in rev-vdW-DF2."}, {"member": "Ru(hfac)2(CO)2", "note": "No temperature can be given in rev-vdW-DF2, r²SCAN+rVV10, optB88-vdW and RPBE. The precursor's carbon has no sink in the model's main runs, so any that stays shuts the face, and limits the growth by assumption. A lack of deposition by the precursor alone, or a window's upper end, is therefore no sign that it's stable. In the other limit, if its carbon can also become graphite with no barrier, which may be too easy, the precursor alone still stops up to 650 °C in rev-vdW-DF2. Other residues, or fragments that don't reach bare C, can still shut the face, so that is no sign of stability either."}, {"member": "Ru(tmm)(CO)3", "note": "No temperature can be given in RPBE. With shared crowding, 598 K. The precursor's carbon has no sink in the model's main runs, so any that stays shuts the face, and limits the growth by assumption. A lack of deposition by the precursor alone, or a window's upper end, is therefore no sign that it's stable. In the other limit, if its carbon can also become graphite with no barrier, which may be too easy, the precursor alone first goes on depositing at 300 °C in rev-vdW-DF2.", "optB88-vdW": 598.0}, {"member": "Ru3(CO)12", "note": "Perhaps lower in RPBE. The precursor's carbon has no sink in the model's main runs, so any that stays shuts the face, and limits the growth by assumption. A lack of deposition by the precursor alone, or a window's upper end, is therefore no sign that it's stable.", "r²SCAN+rVV10": 398.0, "optB88-vdW": 348.0}, {"member": "RuCl4", "note": "RuCl3 (which is assumed to be as volatile as RuI3) leaves as fast as its vapour pressure in the model allows at 400 to 575 °C in rev-vdW-DF2; 350 to 600 °C in r²SCAN+rVV10; 425 to 625 °C in optB88-vdW. That rate is an upper bound, and the pressure can be several powers of ten off, so any etching, onset or end of growth there is unsure. Each functional takes free RuCl4 at its own lowest spin, with 0 unpaired electrons in rev-vdW-DF2, but 4 in r²SCAN+rVV10. On the face they all began from rev-vdW-DF2's spin, so one that favours another may bind it too weakly, by up to several tenths of an eV.", "rev-vdW-DF2": 498.0, "r²SCAN+rVV10": 573.0, "optB88-vdW": 498.0, "RPBE": 698.0}, {"member": "RuCp2", "note": "No temperature can be given in rev-vdW-DF2, r²SCAN+rVV10, optB88-vdW and RPBE. The precursor's carbon has no sink in the model's main runs, so any that stays shuts the face, and limits the growth by assumption. A lack of deposition by the precursor alone, or a window's upper end, is therefore no sign that it's stable. In the other limit, if its carbon can also become graphite with no barrier, which may be too easy, the precursor alone first goes on depositing at 375 °C in rev-vdW-DF2."}, {"member": "RuF5", "note": "None up to 923 K in rev-vdW-DF2, r²SCAN+rVV10, optB88-vdW and RPBE. RuF4 (which is assumed to be as volatile as RhF4) leaves as fast as its vapour pressure in the model allows at 150 °C in optB88-vdW. That rate is an upper bound, and the pressure can be several powers of ten off, so any etching, onset or end of growth there is unsure."}, {"member": "RuH2(PF3)4", "note": "None up to 923 K in RPBE. Perhaps lower in rev-vdW-DF2, r²SCAN+rVV10 and optB88-vdW."}, {"member": "RuO4", "note": "None up to 923 K in rev-vdW-DF2 and RPBE. RuO3 leaves as fast as its vapour pressure in the model allows at 425 to 650 °C in rev-vdW-DF2; 625 to 650 °C in r²SCAN+rVV10; 450 to 650 °C in optB88-vdW. That rate is an upper bound, and the pressure can be several powers of ten off, so any etching, onset or end of growth there is unsure.", "r²SCAN+rVV10": 823.0, "optB88-vdW": 898.0}, {"member": "RuOF4", "note": "None up to 923 K in rev-vdW-DF2, r²SCAN+rVV10, optB88-vdW and RPBE. That rate is an upper bound, and the pressure can be several powers of ten off, so any etching, onset or end of growth there is unsure."}, {"member": "[RuCl2(CO)3]2", "note": "The precursor's carbon has no sink in the model's main runs, so any that stays shuts the face, and limits the growth by assumption. A lack of deposition by the precursor alone, or a window's upper end, is therefore no sign that it's stable. In the other limit, if its carbon can also become graphite with no barrier, which may be too easy, the precursor alone first goes on depositing at 300 °C in rev-vdW-DF2. RuCl3 (which is assumed to be as volatile as RuI3) leaves as fast as its vapour pressure in the model allows at 425 to 475 °C in rev-vdW-DF2; 375 to 550 °C in r²SCAN+rVV10; 425 to 525 °C in optB88-vdW. That rate is an upper bound, and the pressure can be several powers of ten off, so any etching, onset or end of growth there is unsure.", "rev-vdW-DF2": 573.0, "optB88-vdW": 598.0}]}, {"quantity": "the lowest temperature at which one dose of the precursor by itself leaves a C atom a nm² in broken ligands, in K", "methods_and_checks": ["Our own mean-field simulations of thermal ALD on one face of the film, every 25 °C from 50 to 650 °C, with rate constants from plane-wave DFT: rev-vdW-DF2's structures and vibrations, and each functional's single points. The model has only the film's own surface and buries free carbon only where a quantity says so, so it can miss the decomposition that ends a real window. It assumes that by-products never return, so that an uphill cycle can run, that a dose of Si or B limits itself, and that just one layer of a compound film can react in a cycle, and mixes freely. It also assumes that H and a co-reactant's own species don't crowd the precursor's, though in DFT's layers they do. Many windows rest on that, so a note gives rev-vdW-DF2's value with shared crowding where it differs. Each cycle has its own list of steps, whose choice can change a carbon-bearing precursor's growth hundreds of times, and decide whether there is any. A full layer can jam, since a step's products need their whole size in it, which can give a false lack of growth. Growth can be very sensitive to those sizes: making one residue 7% smaller cut one cycle's a hundredfold, and giving fragments that differ only in H their own sizes, in place of one, moved some onsets by over 200 K, in several functionals alike. Growth counts as the film's where it's near its composition, the precursor doesn't go on depositing with its residues, and no one foreign solid stays favoured, with over one atom a nm² of its foreign elements on the face, through all the doses (in unlimited growth, the precursor's) of the last cycle, or of most of the last ones where they swing. One usually is after some dose, so a real film may be impure. Growth doesn't count as self-limited where a longer dose of the precursor, or of a co-reactant with Al or Zn, was found to raise the deposit steeply, to several layers. All four functionals put every checked deposition from a halide, a carbonyl or RuO4 too far uphill, by about half of its enthalpy's mean size, so a lack of growth, or etching, may be false even where they agree. This model missed our pass mark against published processes (70% of each outcome right, and temperatures within 50 K, better than guessing their median and 75% in order). So did an earlier version, whose cases guided its changes. It ran at its own doses, on flat faces, and is fitted to no case, but wasn't built blind to any. Growth counted, self-limited or not, at any temperature that the paper tried, unless one foreign solid stayed favoured. The figures are rev-vdW-DF2's. Its new cases are too few for a pass. Of 6 processes that grew the metal, it grew it in 3, but all of those are just old cases with one more dose. In 6 that grew an oxide or a nitride, it grew no metal, but nothing else either. For 7 precursors, its temperatures of decomposition were a mean 219 K from the published ones (42% of the absolute temperature; +162 K with its sign), or 120 K (23%; +40 K) if their carbon can become graphite, against 85 K for guessing their median. Many of the published ones are only upper bounds, and one is disputed. On the old cases, which are no test of the changes, it grew the metal in 19 of the 24 that did (RPBE in 4, and rev-vdW-DF2 in 2 if every adsorbate crowds every other), and wrongly in 3 of the 11 that didn't. It was off by 78 K (16%; +58 K) in 18 lowest reported temperatures of growth, against 47 K for guessing, and by 267 K (50%; +255 K) in 8 of decomposition, or 126 K (24%; +37 K) with graphite, against 86 K. Temperatures outside 50 to 650 °C count as those ends, and without graphite 9 of the 15 precursors didn't decompose below 650 °C. Most of the processes that grew the metal burn the ligands of Ru, Rh or Ir, and none confirms the model's growth from a chloride, or of a silicide or an aluminide. The model also missed our pass mark on published processes for Co, Cu, Ni, Pt, W and four nitrides, with no silicide or aluminide among them. They were listed beforehand, but the model was then changed after runs on closely related cycles, and a few weren't calculated. In rev-vdW-DF2 it grew the metal in 13 of 15 that did (7 if every adsorbate crowds every other, and 4 in RPBE), though two of those were only a Cu precursor's own decomposition. The count stayed at 13 until more of nitrogen's steps were added, which made it 14, but that came after these results had been seen, so the gain is no test. It grew the metal in just 2 of 12 more that had been set aside as poorer tests. It grew a conducting nitride in 2 of 10 that did, and only from 450 °C. Of 28 that gave an oxide, another nitride or nothing, it wrongly grew the conductor in 11 (4 with that crowding), and nothing in 14. With O₂ or O₃ as the only co-reactant, all 12 processes of Co, Cu, Ni and W really gave oxides, but it gave the metal in 7. It was off by a mean 122 K (23% of the absolute temperature; +89 K with its sign) in 11 lowest reported temperatures of growth, most of all on the nitrides, against 79 K for guessing their median. In 11 temperatures of decomposition, many only bounds and none on Cu or Ni, it was off by 264 K (51%; +264 K), or 135 K (26%; +84 K) with graphite, against 66 K. Those figures count as 650 °C the 2 that didn't grow below that, and the 7 that didn't decompose (1 with graphite)."], "members": [{"member": "Ru(C2H5)Cp(CO)2", "note": "Perhaps lower in rev-vdW-DF2, r²SCAN+rVV10, optB88-vdW and RPBE. The precursor's carbon has no sink in the model's main runs, so any that stays shuts the face, and limits the growth by assumption. A lack of deposition by the precursor alone, or a window's upper end, is therefore no sign that it's stable. In the other limit, if its carbon can also become graphite with no barrier, which may be too easy, the precursor alone first goes on depositing at 375 °C in rev-vdW-DF2."}, {"member": "Ru(C6H6)(chd)", "note": "None up to 923 K in RPBE. Perhaps lower in rev-vdW-DF2, r²SCAN+rVV10 and optB88-vdW. The precursor's carbon has no sink in the model's main runs, so any that stays shuts the face, and limits the growth by assumption. A lack of deposition by the precursor alone, or a window's upper end, is therefore no sign that it's stable. In the other limit, if its carbon can also become graphite with no barrier, which may be too easy, the precursor alone first goes on depositing at 50 °C in rev-vdW-DF2."}, {"member": "Ru(C6H6)(tmm)", "note": "None up to 923 K in RPBE. Perhaps lower in rev-vdW-DF2, r²SCAN+rVV10 and optB88-vdW. The precursor's carbon has no sink in the model's main runs, so any that stays shuts the face, and limits the growth by assumption. A lack of deposition by the precursor alone, or a window's upper end, is therefore no sign that it's stable. In the other limit, if its carbon can also become graphite with no barrier, which may be too easy, the precursor alone first goes on depositing at 275 °C in rev-vdW-DF2."}, {"member": "Ru(CH2CHCH2)2(cod)", "note": "None up to 923 K in RPBE. Perhaps lower in rev-vdW-DF2, r²SCAN+rVV10 and optB88-vdW. The precursor's carbon has no sink in the model's main runs, so any that stays shuts the face, and limits the growth by assumption. A lack of deposition by the precursor alone, or a window's upper end, is therefore no sign that it's stable. In the other limit, if its carbon can also become graphite with no barrier, which may be too easy, the precursor alone first goes on depositing at 350 °C in rev-vdW-DF2."}, {"member": "Ru(CH2CHCHCH2)(CO)3", "note": "Perhaps lower in rev-vdW-DF2, r²SCAN+rVV10, optB88-vdW and RPBE. As the precursor lands, a ligand already lets go of much of its hold on the metal, so its binding includes that, and its first barriers aren't those of the whole molecule. Whether a search finds such a form is partly chance, and can make similar precursors' binding differ by over 2 eV. The precursor's carbon has no sink in the model's main runs, so any that stays shuts the face, and limits the growth by assumption. A lack of deposition by the precursor alone, or a window's upper end, is therefore no sign that it's stable. In the other limit, if its carbon can also become graphite with no barrier, which may be too easy, the precursor alone first goes on depositing at 250 °C in rev-vdW-DF2."}, {"member": "Ru(CH2CHCHCH2)(PhEt)", "note": "Perhaps lower in rev-vdW-DF2, r²SCAN+rVV10, optB88-vdW and RPBE. As the precursor lands, a ligand already lets go of much of its hold on the metal, so its binding includes that, and its first barriers aren't those of the whole molecule. Whether a search finds such a form is partly chance, and can make similar precursors' binding differ by over 2 eV. The precursor's carbon has no sink in the model's main runs, so any that stays shuts the face, and limits the growth by assumption. A lack of deposition by the precursor alone, or a window's upper end, is therefore no sign that it's stable. In the other limit, if its carbon can also become graphite with no barrier, which may be too easy, the precursor alone first goes on depositing at 200 °C in rev-vdW-DF2."}, {"member": "Ru(CH3)Cp(CO)2", "note": "Perhaps lower in rev-vdW-DF2, r²SCAN+rVV10, optB88-vdW and RPBE. The precursor's carbon has no sink in the model's main runs, so any that stays shuts the face, and limits the growth by assumption. A lack of deposition by the precursor alone, or a window's upper end, is therefore no sign that it's stable. In the other limit, if its carbon can also become graphite with no barrier, which may be too easy, the precursor alone first goes on depositing at 400 °C in rev-vdW-DF2."}, {"member": "Ru(CO)5", "note": "None up to 923 K in RPBE. The precursor's carbon has no sink in the model's main runs, so any that stays shuts the face, and limits the growth by assumption. A lack of deposition by the precursor alone, or a window's upper end, is therefore no sign that it's stable. In the other limit, if its carbon can also become graphite with no barrier, which may be too easy, the precursor alone first goes on depositing at 75 °C in rev-vdW-DF2.", "r²SCAN+rVV10": 898.0}, {"member": "Ru(EtCp)(dmpd)", "note": "None up to 923 K in RPBE. Perhaps lower in rev-vdW-DF2, r²SCAN+rVV10 and optB88-vdW. The precursor's carbon has no sink in the model's main runs, so any that stays shuts the face, and limits the growth by assumption. A lack of deposition by the precursor alone, or a window's upper end, is therefore no sign that it's stable. In the other limit, if its carbon can also become graphite with no barrier, which may be too easy, the precursor alone first goes on depositing at 250 °C in rev-vdW-DF2."}, {"member": "Ru(EtCp)2", "note": "None up to 923 K in RPBE. Perhaps lower in rev-vdW-DF2, r²SCAN+rVV10 and optB88-vdW. The precursor's carbon has no sink in the model's main runs, so any that stays shuts the face, and limits the growth by assumption. A lack of deposition by the precursor alone, or a window's upper end, is therefore no sign that it's stable. In the other limit, if its carbon can also become graphite with no barrier, which may be too easy, the precursor alone first goes on depositing at 250 °C in rev-vdW-DF2."}, {"member": "Ru(Me-amd)2(CO)2", "note": "Perhaps lower in rev-vdW-DF2, r²SCAN+rVV10, optB88-vdW and RPBE. As the precursor lands, a ligand already lets go of much of its hold on the metal, so its binding includes that, and its first barriers aren't those of the whole molecule. Whether a search finds such a form is partly chance, and can make similar precursors' binding differ by over 2 eV. The precursor's carbon has no sink in the model's main runs, so any that stays shuts the face, and limits the growth by assumption. A lack of deposition by the precursor alone, or a window's upper end, is therefore no sign that it's stable. In the other limit, if its carbon can also become graphite with no barrier, which may be too easy, the precursor alone first goes on depositing at 175 °C in rev-vdW-DF2."}, {"member": "Ru(MeCp)2", "note": "None up to 923 K in RPBE. Perhaps lower in rev-vdW-DF2, r²SCAN+rVV10 and optB88-vdW. The precursor's carbon has no sink in the model's main runs, so any that stays shuts the face, and limits the growth by assumption. A lack of deposition by the precursor alone, or a window's upper end, is therefore no sign that it's stable. In the other limit, if its carbon can also become graphite with no barrier, which may be too easy, the precursor alone first goes on depositing at 375 °C in rev-vdW-DF2."}, {"member": "Ru(PhEt)(chd)", "note": "None up to 923 K in RPBE. Perhaps lower in rev-vdW-DF2, r²SCAN+rVV10 and optB88-vdW. The precursor's carbon has no sink in the model's main runs, so any that stays shuts the face, and limits the growth by assumption. A lack of deposition by the precursor alone, or a window's upper end, is therefore no sign that it's stable. In the other limit, if its carbon can also become graphite with no barrier, which may be too easy, the precursor alone first goes on depositing at 225 °C in rev-vdW-DF2."}, {"member": "Ru(acac)2(CO)2", "note": "None up to 923 K in RPBE. Perhaps lower in rev-vdW-DF2, r²SCAN+rVV10 and optB88-vdW. The precursor's carbon has no sink in the model's main runs, so any that stays shuts the face, and limits the growth by assumption. A lack of deposition by the precursor alone, or a window's upper end, is therefore no sign that it's stable. In the other limit, if its carbon can also become graphite with no barrier, which may be too easy, the precursor alone first goes on depositing at 175 °C in rev-vdW-DF2."}, {"member": "Ru(acac)3", "note": "None up to 923 K in RPBE. Perhaps lower in rev-vdW-DF2, r²SCAN+rVV10 and optB88-vdW. The precursor's carbon has no sink in the model's main runs, so any that stays shuts the face, and limits the growth by assumption. A lack of deposition by the precursor alone, or a window's upper end, is therefore no sign that it's stable. In the other limit, if its carbon can also become graphite with no barrier, which may be too easy, the precursor alone first goes on depositing at 175 °C in rev-vdW-DF2."}, {"member": "Ru(chd)(CO)3", "note": "The precursor's carbon has no sink in the model's main runs, so any that stays shuts the face, and limits the growth by assumption. A lack of deposition by the precursor alone, or a window's upper end, is therefore no sign that it's stable.", "rev-vdW-DF2": 598.0, "optB88-vdW": 573.0}, {"member": "Ru(cod)(CO)3", "note": "Perhaps lower in rev-vdW-DF2, r²SCAN+rVV10, optB88-vdW and RPBE. The precursor's carbon has no sink in the model's main runs, so any that stays shuts the face, and limits the growth by assumption. A lack of deposition by the precursor alone, or a window's upper end, is therefore no sign that it's stable. In the other limit, if its carbon can also become graphite with no barrier, which may be too easy, the precursor alone first goes on depositing at 325 °C in rev-vdW-DF2."}, {"member": "Ru(cymene)(chd)", "note": "None up to 923 K in RPBE. Perhaps lower in rev-vdW-DF2, r²SCAN+rVV10 and optB88-vdW. The precursor's carbon has no sink in the model's main runs, so any that stays shuts the face, and limits the growth by assumption. A lack of deposition by the precursor alone, or a window's upper end, is therefore no sign that it's stable. In the other limit, if its carbon can also become graphite with no barrier, which may be too easy, the precursor alone first goes on depositing at 250 °C in rev-vdW-DF2."}, {"member": "Ru(cymene)(tmm)", "note": "None up to 923 K in RPBE. Perhaps lower in rev-vdW-DF2, r²SCAN+rVV10 and optB88-vdW. The precursor's carbon has no sink in the model's main runs, so any that stays shuts the face, and limits the growth by assumption. A lack of deposition by the precursor alone, or a window's upper end, is therefore no sign that it's stable. In the other limit, if its carbon can also become graphite with no barrier, which may be too easy, the precursor alone first goes on depositing at 250 °C in rev-vdW-DF2."}, {"member": "Ru(dmbd)(CO)3", "note": "Perhaps lower in rev-vdW-DF2, r²SCAN+rVV10, optB88-vdW and RPBE. The precursor's carbon has no sink in the model's main runs, so any that stays shuts the face, and limits the growth by assumption. A lack of deposition by the precursor alone, or a window's upper end, is therefore no sign that it's stable. In the other limit, if its carbon can also become graphite with no barrier, which may be too easy, the precursor alone first goes on depositing at 275 °C in rev-vdW-DF2."}, {"member": "Ru(dmpd)2", "note": "None up to 923 K in RPBE. Perhaps lower in rev-vdW-DF2, r²SCAN+rVV10 and optB88-vdW. The precursor's carbon has no sink in the model's main runs, so any that stays shuts the face, and limits the growth by assumption. A lack of deposition by the precursor alone, or a window's upper end, is therefore no sign that it's stable. In the other limit, if its carbon can also become graphite with no barrier, which may be too easy, the precursor alone first goes on depositing at 200 °C in rev-vdW-DF2."}, {"member": "Ru(hfac)2(CO)2", "note": "None up to 923 K in RPBE. Perhaps lower in optB88-vdW. The precursor's carbon has no sink in the model's main runs, so any that stays shuts the face, and limits the growth by assumption. A lack of deposition by the precursor alone, or a window's upper end, is therefore no sign that it's stable. In the other limit, if its carbon can also become graphite with no barrier, which may be too easy, the precursor alone still stops up to 650 °C in rev-vdW-DF2. Other residues, or fragments that don't reach bare C, can still shut the face, so that is no sign of stability either.", "rev-vdW-DF2": 348.0}, {"member": "Ru(tmm)(CO)3", "note": "Perhaps lower in rev-vdW-DF2, r²SCAN+rVV10, optB88-vdW and RPBE. The precursor's carbon has no sink in the model's main runs, so any that stays shuts the face, and limits the growth by assumption. A lack of deposition by the precursor alone, or a window's upper end, is therefore no sign that it's stable. In the other limit, if its carbon can also become graphite with no barrier, which may be too easy, the precursor alone first goes on depositing at 300 °C in rev-vdW-DF2."}, {"member": "Ru3(CO)12", "note": "None up to 923 K in RPBE. The precursor's carbon has no sink in the model's main runs, so any that stays shuts the face, and limits the growth by assumption. A lack of deposition by the precursor alone, or a window's upper end, is therefore no sign that it's stable.", "r²SCAN+rVV10": 898.0}, {"member": "RuCp2", "note": "None up to 923 K in RPBE. Perhaps lower in rev-vdW-DF2, r²SCAN+rVV10 and optB88-vdW. The precursor's carbon has no sink in the model's main runs, so any that stays shuts the face, and limits the growth by assumption. A lack of deposition by the precursor alone, or a window's upper end, is therefore no sign that it's stable. In the other limit, if its carbon can also become graphite with no barrier, which may be too easy, the precursor alone first goes on depositing at 375 °C in rev-vdW-DF2."}, {"member": "[RuCl2(CO)3]2", "note": "None up to 923 K in rev-vdW-DF2, r²SCAN+rVV10, optB88-vdW and RPBE. The precursor's carbon has no sink in the model's main runs, so any that stays shuts the face, and limits the growth by assumption. A lack of deposition by the precursor alone, or a window's upper end, is therefore no sign that it's stable. In the other limit, if its carbon can also become graphite with no barrier, which may be too easy, the precursor alone first goes on depositing at 300 °C in rev-vdW-DF2. RuCl3 (which is assumed to be as volatile as RuI3) leaves as fast as its vapour pressure in the model allows at 425 to 475 °C in rev-vdW-DF2; 375 to 550 °C in r²SCAN+rVV10; 425 to 525 °C in optB88-vdW. That rate is an upper bound, and the pressure can be several powers of ten off, so any etching, onset or end of growth there is unsure."}]}, {"quantity": "the lowest temperature at which the precursor by itself goes on depositing if its carbon can also become graphite with no barrier, in K", "methods_and_checks": ["Our own mean-field simulations of thermal ALD on one face of the film, every 25 °C from 50 to 650 °C, with rate constants from plane-wave DFT: rev-vdW-DF2's structures and vibrations, and each functional's single points. The model has only the film's own surface and buries free carbon only where a quantity says so, so it can miss the decomposition that ends a real window. It assumes that by-products never return, so that an uphill cycle can run, that a dose of Si or B limits itself, and that just one layer of a compound film can react in a cycle, and mixes freely. It also assumes that H and a co-reactant's own species don't crowd the precursor's, though in DFT's layers they do. Many windows rest on that, so a note gives rev-vdW-DF2's value with shared crowding where it differs. Each cycle has its own list of steps, whose choice can change a carbon-bearing precursor's growth hundreds of times, and decide whether there is any. A full layer can jam, since a step's products need their whole size in it, which can give a false lack of growth. Growth can be very sensitive to those sizes: making one residue 7% smaller cut one cycle's a hundredfold, and giving fragments that differ only in H their own sizes, in place of one, moved some onsets by over 200 K, in several functionals alike. Growth counts as the film's where it's near its composition, the precursor doesn't go on depositing with its residues, and no one foreign solid stays favoured, with over one atom a nm² of its foreign elements on the face, through all the doses (in unlimited growth, the precursor's) of the last cycle, or of most of the last ones where they swing. One usually is after some dose, so a real film may be impure. Growth doesn't count as self-limited where a longer dose of the precursor, or of a co-reactant with Al or Zn, was found to raise the deposit steeply, to several layers. All four functionals put every checked deposition from a halide, a carbonyl or RuO4 too far uphill, by about half of its enthalpy's mean size, so a lack of growth, or etching, may be false even where they agree. This model missed our pass mark against published processes (70% of each outcome right, and temperatures within 50 K, better than guessing their median and 75% in order). So did an earlier version, whose cases guided its changes. It ran at its own doses, on flat faces, and is fitted to no case, but wasn't built blind to any. Growth counted, self-limited or not, at any temperature that the paper tried, unless one foreign solid stayed favoured. The figures are rev-vdW-DF2's. Its new cases are too few for a pass. Of 6 processes that grew the metal, it grew it in 3, but all of those are just old cases with one more dose. In 6 that grew an oxide or a nitride, it grew no metal, but nothing else either. For 7 precursors, its temperatures of decomposition were a mean 219 K from the published ones (42% of the absolute temperature; +162 K with its sign), or 120 K (23%; +40 K) if their carbon can become graphite, against 85 K for guessing their median. Many of the published ones are only upper bounds, and one is disputed. On the old cases, which are no test of the changes, it grew the metal in 19 of the 24 that did (RPBE in 4, and rev-vdW-DF2 in 2 if every adsorbate crowds every other), and wrongly in 3 of the 11 that didn't. It was off by 78 K (16%; +58 K) in 18 lowest reported temperatures of growth, against 47 K for guessing, and by 267 K (50%; +255 K) in 8 of decomposition, or 126 K (24%; +37 K) with graphite, against 86 K. Temperatures outside 50 to 650 °C count as those ends, and without graphite 9 of the 15 precursors didn't decompose below 650 °C. Most of the processes that grew the metal burn the ligands of Ru, Rh or Ir, and none confirms the model's growth from a chloride, or of a silicide or an aluminide. The model also missed our pass mark on published processes for Co, Cu, Ni, Pt, W and four nitrides, with no silicide or aluminide among them. They were listed beforehand, but the model was then changed after runs on closely related cycles, and a few weren't calculated. In rev-vdW-DF2 it grew the metal in 13 of 15 that did (7 if every adsorbate crowds every other, and 4 in RPBE), though two of those were only a Cu precursor's own decomposition. The count stayed at 13 until more of nitrogen's steps were added, which made it 14, but that came after these results had been seen, so the gain is no test. It grew the metal in just 2 of 12 more that had been set aside as poorer tests. It grew a conducting nitride in 2 of 10 that did, and only from 450 °C. Of 28 that gave an oxide, another nitride or nothing, it wrongly grew the conductor in 11 (4 with that crowding), and nothing in 14. With O₂ or O₃ as the only co-reactant, all 12 processes of Co, Cu, Ni and W really gave oxides, but it gave the metal in 7. It was off by a mean 122 K (23% of the absolute temperature; +89 K with its sign) in 11 lowest reported temperatures of growth, most of all on the nitrides, against 79 K for guessing their median. In 11 temperatures of decomposition, many only bounds and none on Cu or Ni, it was off by 264 K (51%; +264 K), or 135 K (26%; +84 K) with graphite, against 66 K. Those figures count as 650 °C the 2 that didn't grow below that, and the 7 that didn't decompose (1 with graphite)."], "members": [{"member": "Ru(C2H5)Cp(CO)2", "note": "The precursor's carbon has no sink in the model's main runs, so any that stays shuts the face, and limits the growth by assumption. A lack of deposition by the precursor alone, or a window's upper end, is therefore no sign that it's stable. In the other limit, if its carbon can also become graphite with no barrier, which may be too easy, the precursor alone first goes on depositing at 375 °C in rev-vdW-DF2.", "r²SCAN+rVV10": 673.0, "RPBE": 573.0}, {"member": "Ru(C6H6)(chd)", "note": "No temperature can be given in RPBE. Perhaps lower in rev-vdW-DF2, r²SCAN+rVV10 and optB88-vdW. The precursor's carbon has no sink in the model's main runs, so any that stays shuts the face, and limits the growth by assumption. A lack of deposition by the precursor alone, or a window's upper end, is therefore no sign that it's stable. In the other limit, if its carbon can also become graphite with no barrier, which may be too easy, the precursor alone first goes on depositing at 50 °C in rev-vdW-DF2."}, {"member": "Ru(C6H6)(tmm)", "note": "No temperature can be given in RPBE. The precursor's carbon has no sink in the model's main runs, so any that stays shuts the face, and limits the growth by assumption. A lack of deposition by the precursor alone, or a window's upper end, is therefore no sign that it's stable. In the other limit, if its carbon can also become graphite with no barrier, which may be too easy, the precursor alone first goes on depositing at 275 °C in rev-vdW-DF2.", "rev-vdW-DF2": 548.0, "r²SCAN+rVV10": 523.0, "optB88-vdW": 548.0}, {"member": "Ru(CH2CHCH2)2(cod)", "note": "No temperature can be given in RPBE. The precursor's carbon has no sink in the model's main runs, so any that stays shuts the face, and limits the growth by assumption. A lack of deposition by the precursor alone, or a window's upper end, is therefore no sign that it's stable. In the other limit, if its carbon can also become graphite with no barrier, which may be too easy, the precursor alone first goes on depositing at 350 °C in rev-vdW-DF2.", "optB88-vdW": 598.0}, {"member": "Ru(CH2CHCHCH2)(CO)3", "note": "As the precursor lands, a ligand already lets go of much of its hold on the metal, so its binding includes that, and its first barriers aren't those of the whole molecule. Whether a search finds such a form is partly chance, and can make similar precursors' binding differ by over 2 eV. The precursor's carbon has no sink in the model's main runs, so any that stays shuts the face, and limits the growth by assumption. A lack of deposition by the precursor alone, or a window's upper end, is therefore no sign that it's stable. In the other limit, if its carbon can also become graphite with no barrier, which may be too easy, the precursor alone first goes on depositing at 250 °C in rev-vdW-DF2.", "rev-vdW-DF2": 523.0, "r²SCAN+rVV10": 523.0, "optB88-vdW": 523.0, "RPBE": 448.0}, {"member": "Ru(CH2CHCHCH2)(PhEt)", "note": "As the precursor lands, a ligand already lets go of much of its hold on the metal, so its binding includes that, and its first barriers aren't those of the whole molecule. Whether a search finds such a form is partly chance, and can make similar precursors' binding differ by over 2 eV. The precursor's carbon has no sink in the model's main runs, so any that stays shuts the face, and limits the growth by assumption. A lack of deposition by the precursor alone, or a window's upper end, is therefore no sign that it's stable. In the other limit, if its carbon can also become graphite with no barrier, which may be too easy, the precursor alone first goes on depositing at 200 °C in rev-vdW-DF2.", "rev-vdW-DF2": 473.0, "r²SCAN+rVV10": 498.0, "optB88-vdW": 523.0, "RPBE": 448.0}, {"member": "Ru(CH3)Cp(CO)2", "note": "The precursor's carbon has no sink in the model's main runs, so any that stays shuts the face, and limits the growth by assumption. A lack of deposition by the precursor alone, or a window's upper end, is therefore no sign that it's stable. In the other limit, if its carbon can also become graphite with no barrier, which may be too easy, the precursor alone first goes on depositing at 400 °C in rev-vdW-DF2.", "rev-vdW-DF2": 673.0, "r²SCAN+rVV10": 723.0, "optB88-vdW": 673.0, "RPBE": 573.0}, {"member": "Ru(CO)5", "note": "Perhaps lower in optB88-vdW and RPBE. The precursor's carbon has no sink in the model's main runs, so any that stays shuts the face, and limits the growth by assumption. A lack of deposition by the precursor alone, or a window's upper end, is therefore no sign that it's stable. In the other limit, if its carbon can also become graphite with no barrier, which may be too easy, the precursor alone first goes on depositing at 75 °C in rev-vdW-DF2.", "rev-vdW-DF2": 348.0, "r²SCAN+rVV10": 398.0}, {"member": "Ru(EtCp)(dmpd)", "note": "No temperature can be given in RPBE. The precursor's carbon has no sink in the model's main runs, so any that stays shuts the face, and limits the growth by assumption. A lack of deposition by the precursor alone, or a window's upper end, is therefore no sign that it's stable. In the other limit, if its carbon can also become graphite with no barrier, which may be too easy, the precursor alone first goes on depositing at 250 °C in rev-vdW-DF2.", "rev-vdW-DF2": 523.0, "r²SCAN+rVV10": 548.0, "optB88-vdW": 523.0}, {"member": "Ru(EtCp)2", "note": "No temperature can be given in RPBE. The precursor's carbon has no sink in the model's main runs, so any that stays shuts the face, and limits the growth by assumption. A lack of deposition by the precursor alone, or a window's upper end, is therefore no sign that it's stable. In the other limit, if its carbon can also become graphite with no barrier, which may be too easy, the precursor alone first goes on depositing at 250 °C in rev-vdW-DF2.", "rev-vdW-DF2": 523.0, "r²SCAN+rVV10": 523.0, "optB88-vdW": 523.0}, {"member": "Ru(Me-amd)2(CO)2", "note": "No temperature can be given in RPBE. As the precursor lands, a ligand already lets go of much of its hold on the metal, so its binding includes that, and its first barriers aren't those of the whole molecule. Whether a search finds such a form is partly chance, and can make similar precursors' binding differ by over 2 eV. The precursor's carbon has no sink in the model's main runs, so any that stays shuts the face, and limits the growth by assumption. A lack of deposition by the precursor alone, or a window's upper end, is therefore no sign that it's stable. In the other limit, if its carbon can also become graphite with no barrier, which may be too easy, the precursor alone first goes on depositing at 175 °C in rev-vdW-DF2.", "rev-vdW-DF2": 448.0, "r²SCAN+rVV10": 473.0, "optB88-vdW": 448.0}, {"member": "Ru(MeCp)2", "note": "No temperature can be given in RPBE. The precursor's carbon has no sink in the model's main runs, so any that stays shuts the face, and limits the growth by assumption. A lack of deposition by the precursor alone, or a window's upper end, is therefore no sign that it's stable. In the other limit, if its carbon can also become graphite with no barrier, which may be too easy, the precursor alone first goes on depositing at 375 °C in rev-vdW-DF2.", "r²SCAN+rVV10": 698.0}, {"member": "Ru(PhEt)(chd)", "note": "No temperature can be given in RPBE. The precursor's carbon has no sink in the model's main runs, so any that stays shuts the face, and limits the growth by assumption. A lack of deposition by the precursor alone, or a window's upper end, is therefore no sign that it's stable. In the other limit, if its carbon can also become graphite with no barrier, which may be too easy, the precursor alone first goes on depositing at 225 °C in rev-vdW-DF2.", "rev-vdW-DF2": 498.0, "r²SCAN+rVV10": 548.0, "optB88-vdW": 498.0}, {"member": "Ru(acac)2(CO)2", "note": "No temperature can be given in RPBE. The precursor's carbon has no sink in the model's main runs, so any that stays shuts the face, and limits the growth by assumption. A lack of deposition by the precursor alone, or a window's upper end, is therefore no sign that it's stable. In the other limit, if its carbon can also become graphite with no barrier, which may be too easy, the precursor alone first goes on depositing at 175 °C in rev-vdW-DF2.", "rev-vdW-DF2": 448.0, "r²SCAN+rVV10": 473.0, "optB88-vdW": 423.0}, {"member": "Ru(acac)3", "note": "No temperature can be given in RPBE. The precursor's carbon has no sink in the model's main runs, so any that stays shuts the face, and limits the growth by assumption. A lack of deposition by the precursor alone, or a window's upper end, is therefore no sign that it's stable. In the other limit, if its carbon can also become graphite with no barrier, which may be too easy, the precursor alone first goes on depositing at 175 °C in rev-vdW-DF2.", "rev-vdW-DF2": 448.0, "r²SCAN+rVV10": 498.0, "optB88-vdW": 448.0}, {"member": "Ru(chd)(CO)3", "note": "The precursor's carbon has no sink in the model's main runs, so any that stays shuts the face, and limits the growth by assumption. A lack of deposition by the precursor alone, or a window's upper end, is therefore no sign that it's stable.", "optB88-vdW": 348.0}, {"member": "Ru(cod)(CO)3", "note": "The precursor's carbon has no sink in the model's main runs, so any that stays shuts the face, and limits the growth by assumption. A lack of deposition by the precursor alone, or a window's upper end, is therefore no sign that it's stable. In the other limit, if its carbon can also become graphite with no barrier, which may be too easy, the precursor alone first goes on depositing at 325 °C in rev-vdW-DF2.", "rev-vdW-DF2": 598.0, "optB88-vdW": 673.0, "RPBE": 698.0}, {"member": "Ru(cymene)(chd)", "note": "No temperature can be given in RPBE. The precursor's carbon has no sink in the model's main runs, so any that stays shuts the face, and limits the growth by assumption. A lack of deposition by the precursor alone, or a window's upper end, is therefore no sign that it's stable. In the other limit, if its carbon can also become graphite with no barrier, which may be too easy, the precursor alone first goes on depositing at 250 °C in rev-vdW-DF2.", "rev-vdW-DF2": 523.0, "r²SCAN+rVV10": 573.0, "optB88-vdW": 498.0}, {"member": "Ru(cymene)(tmm)", "note": "No temperature can be given in RPBE. The precursor's carbon has no sink in the model's main runs, so any that stays shuts the face, and limits the growth by assumption. A lack of deposition by the precursor alone, or a window's upper end, is therefore no sign that it's stable. In the other limit, if its carbon can also become graphite with no barrier, which may be too easy, the precursor alone first goes on depositing at 250 °C in rev-vdW-DF2.", "rev-vdW-DF2": 523.0, "r²SCAN+rVV10": 573.0, "optB88-vdW": 523.0}, {"member": "Ru(dmbd)(CO)3", "note": "The precursor's carbon has no sink in the model's main runs, so any that stays shuts the face, and limits the growth by assumption. A lack of deposition by the precursor alone, or a window's upper end, is therefore no sign that it's stable. In the other limit, if its carbon can also become graphite with no barrier, which may be too easy, the precursor alone first goes on depositing at 275 °C in rev-vdW-DF2.", "rev-vdW-DF2": 548.0, "r²SCAN+rVV10": 548.0, "optB88-vdW": 548.0, "RPBE": 473.0}, {"member": "Ru(dmpd)2", "note": "No temperature can be given in RPBE. The precursor's carbon has no sink in the model's main runs, so any that stays shuts the face, and limits the growth by assumption. A lack of deposition by the precursor alone, or a window's upper end, is therefore no sign that it's stable. In the other limit, if its carbon can also become graphite with no barrier, which may be too easy, the precursor alone first goes on depositing at 200 °C in rev-vdW-DF2.", "rev-vdW-DF2": 473.0, "r²SCAN+rVV10": 498.0, "optB88-vdW": 473.0}, {"member": "Ru(hfac)2(CO)2", "note": "No temperature can be given in rev-vdW-DF2, r²SCAN+rVV10, optB88-vdW and RPBE. The precursor's carbon has no sink in the model's main runs, so any that stays shuts the face, and limits the growth by assumption. A lack of deposition by the precursor alone, or a window's upper end, is therefore no sign that it's stable. In the other limit, if its carbon can also become graphite with no barrier, which may be too easy, the precursor alone still stops up to 650 °C in rev-vdW-DF2. Other residues, or fragments that don't reach bare C, can still shut the face, so that is no sign of stability either."}, {"member": "Ru(tmm)(CO)3", "note": "The precursor's carbon has no sink in the model's main runs, so any that stays shuts the face, and limits the growth by assumption. A lack of deposition by the precursor alone, or a window's upper end, is therefore no sign that it's stable. In the other limit, if its carbon can also become graphite with no barrier, which may be too easy, the precursor alone first goes on depositing at 300 °C in rev-vdW-DF2.", "rev-vdW-DF2": 573.0, "r²SCAN+rVV10": 598.0, "optB88-vdW": 573.0, "RPBE": 473.0}, {"member": "Ru3(CO)12", "note": "Perhaps lower in RPBE. The precursor's carbon has no sink in the model's main runs, so any that stays shuts the face, and limits the growth by assumption. A lack of deposition by the precursor alone, or a window's upper end, is therefore no sign that it's stable.", "r²SCAN+rVV10": 398.0, "optB88-vdW": 348.0}, {"member": "RuCp2", "note": "No temperature can be given in RPBE. The precursor's carbon has no sink in the model's main runs, so any that stays shuts the face, and limits the growth by assumption. A lack of deposition by the precursor alone, or a window's upper end, is therefore no sign that it's stable. In the other limit, if its carbon can also become graphite with no barrier, which may be too easy, the precursor alone first goes on depositing at 375 °C in rev-vdW-DF2.", "r²SCAN+rVV10": 673.0}, {"member": "[RuCl2(CO)3]2", "note": "The precursor's carbon has no sink in the model's main runs, so any that stays shuts the face, and limits the growth by assumption. A lack of deposition by the precursor alone, or a window's upper end, is therefore no sign that it's stable. In the other limit, if its carbon can also become graphite with no barrier, which may be too easy, the precursor alone first goes on depositing at 300 °C in rev-vdW-DF2. RuCl3 (which is assumed to be as volatile as RuI3) leaves as fast as its vapour pressure in the model allows at 425 to 475 °C in rev-vdW-DF2; 375 to 550 °C in r²SCAN+rVV10; 425 to 525 °C in optB88-vdW. That rate is an upper bound, and the pressure can be several powers of ten off, so any etching, onset or end of growth there is unsure.", "rev-vdW-DF2": 573.0, "optB88-vdW": 598.0}]}, {"quantity": "the width of the film's window of self-limited growth up to 400 °C, in K (25 for each temperature in it)", "methods_and_checks": ["Our own mean-field simulations of thermal ALD on one face of the film, every 25 °C from 50 to 650 °C, with rate constants from plane-wave DFT: rev-vdW-DF2's structures and vibrations, and each functional's single points. The model has only the film's own surface and buries free carbon only where a quantity says so, so it can miss the decomposition that ends a real window. It assumes that by-products never return, so that an uphill cycle can run, that a dose of Si or B limits itself, and that just one layer of a compound film can react in a cycle, and mixes freely. It also assumes that H and a co-reactant's own species don't crowd the precursor's, though in DFT's layers they do. Many windows rest on that, so a note gives rev-vdW-DF2's value with shared crowding where it differs. Each cycle has its own list of steps, whose choice can change a carbon-bearing precursor's growth hundreds of times, and decide whether there is any. A full layer can jam, since a step's products need their whole size in it, which can give a false lack of growth. Growth can be very sensitive to those sizes: making one residue 7% smaller cut one cycle's a hundredfold, and giving fragments that differ only in H their own sizes, in place of one, moved some onsets by over 200 K, in several functionals alike. Growth counts as the film's where it's near its composition, the precursor doesn't go on depositing with its residues, and no one foreign solid stays favoured, with over one atom a nm² of its foreign elements on the face, through all the doses (in unlimited growth, the precursor's) of the last cycle, or of most of the last ones where they swing. One usually is after some dose, so a real film may be impure. Growth doesn't count as self-limited where a longer dose of the precursor, or of a co-reactant with Al or Zn, was found to raise the deposit steeply, to several layers. All four functionals put every checked deposition from a halide, a carbonyl or RuO4 too far uphill, by about half of its enthalpy's mean size, so a lack of growth, or etching, may be false even where they agree. This model missed our pass mark against published processes (70% of each outcome right, and temperatures within 50 K, better than guessing their median and 75% in order). So did an earlier version, whose cases guided its changes. It ran at its own doses, on flat faces, and is fitted to no case, but wasn't built blind to any. Growth counted, self-limited or not, at any temperature that the paper tried, unless one foreign solid stayed favoured. The figures are rev-vdW-DF2's. Its new cases are too few for a pass. Of 6 processes that grew the metal, it grew it in 3, but all of those are just old cases with one more dose. In 6 that grew an oxide or a nitride, it grew no metal, but nothing else either. For 7 precursors, its temperatures of decomposition were a mean 219 K from the published ones (42% of the absolute temperature; +162 K with its sign), or 120 K (23%; +40 K) if their carbon can become graphite, against 85 K for guessing their median. Many of the published ones are only upper bounds, and one is disputed. On the old cases, which are no test of the changes, it grew the metal in 19 of the 24 that did (RPBE in 4, and rev-vdW-DF2 in 2 if every adsorbate crowds every other), and wrongly in 3 of the 11 that didn't. It was off by 78 K (16%; +58 K) in 18 lowest reported temperatures of growth, against 47 K for guessing, and by 267 K (50%; +255 K) in 8 of decomposition, or 126 K (24%; +37 K) with graphite, against 86 K. Temperatures outside 50 to 650 °C count as those ends, and without graphite 9 of the 15 precursors didn't decompose below 650 °C. Most of the processes that grew the metal burn the ligands of Ru, Rh or Ir, and none confirms the model's growth from a chloride, or of a silicide or an aluminide. The model also missed our pass mark on published processes for Co, Cu, Ni, Pt, W and four nitrides, with no silicide or aluminide among them. They were listed beforehand, but the model was then changed after runs on closely related cycles, and a few weren't calculated. In rev-vdW-DF2 it grew the metal in 13 of 15 that did (7 if every adsorbate crowds every other, and 4 in RPBE), though two of those were only a Cu precursor's own decomposition. The count stayed at 13 until more of nitrogen's steps were added, which made it 14, but that came after these results had been seen, so the gain is no test. It grew the metal in just 2 of 12 more that had been set aside as poorer tests. It grew a conducting nitride in 2 of 10 that did, and only from 450 °C. Of 28 that gave an oxide, another nitride or nothing, it wrongly grew the conductor in 11 (4 with that crowding), and nothing in 14. With O₂ or O₃ as the only co-reactant, all 12 processes of Co, Cu, Ni and W really gave oxides, but it gave the metal in 7. It was off by a mean 122 K (23% of the absolute temperature; +89 K with its sign) in 11 lowest reported temperatures of growth, most of all on the nitrides, against 79 K for guessing their median. In 11 temperatures of decomposition, many only bounds and none on Cu or Ni, it was off by 264 K (51%; +264 K), or 135 K (26%; +84 K) with graphite, against 66 K. Those figures count as 650 °C the 2 that didn't grow below that, and the 7 that didn't decompose (1 with graphite)."], "members": [{"member": "Ru(C2H5)Cp(CO)2", "note": "With shared crowding, 0 K. The precursor's own deposition leaves 0 K of rev-vdW-DF2's window if its carbon can also become graphite with no barrier. At 400 °C rev-vdW-DF2 favours solid C after Ru(C2H5)Cp(CO)2, by 0.91 eV an atom. The model keeps such atoms on top, for another dose to remove, so a real film may be less pure, or that solid. The precursor's carbon has no sink in the model's main runs, so any that stays shuts the face, and limits the growth by assumption. A lack of deposition by the precursor alone, or a window's upper end, is therefore no sign that it's stable. In the other limit, if its carbon can also become graphite with no barrier, which may be too easy, the precursor alone first goes on depositing at 375 °C in rev-vdW-DF2.", "rev-vdW-DF2": 25.0, "optB88-vdW": 25.0}, {"member": "Ru(C6H6)(chd)", "note": "With shared crowding, 0 K. The precursor's own deposition leaves 0 K of rev-vdW-DF2's window if its carbon can also become graphite with no barrier. At 400 °C rev-vdW-DF2 favours solid C after Ru(C6H6)(chd), by 0.75 eV an atom. The model keeps such atoms on top, for another dose to remove, so a real film may be less pure, or that solid. The precursor's carbon has no sink in the model's main runs, so any that stays shuts the face, and limits the growth by assumption. A lack of deposition by the precursor alone, or a window's upper end, is therefore no sign that it's stable. In the other limit, if its carbon can also become graphite with no barrier, which may be too easy, the precursor alone first goes on depositing at 50 °C in rev-vdW-DF2. Growth counts as self-limited at 125 and 325 to 650 °C in rev-vdW-DF2; 325 to 650 °C in r²SCAN+rVV10, though it's unlimited at a lower temperature. Only thresholds tell the two apart, so it may still rise in step with the dose. ", "rev-vdW-DF2": 25.0, "optB88-vdW": 25.0, "RPBE": 0.0}, {"member": "Ru(C6H6)(tmm)", "note": "With shared crowding, 0 K. The precursor's own deposition leaves 0 K of rev-vdW-DF2's window if its carbon can also become graphite with no barrier. At 400 °C rev-vdW-DF2 favours solid C after Ru(C6H6)(tmm), by 0.89 eV an atom. The model keeps such atoms on top, for another dose to remove, so a real film may be less pure, or that solid. The precursor's carbon has no sink in the model's main runs, so any that stays shuts the face, and limits the growth by assumption. A lack of deposition by the precursor alone, or a window's upper end, is therefore no sign that it's stable. In the other limit, if its carbon can also become graphite with no barrier, which may be too easy, the precursor alone first goes on depositing at 275 °C in rev-vdW-DF2.", "RPBE": 0.0}, {"member": "Ru(CH2CHCH2)2(cod)", "note": "With shared crowding, 0 K. The precursor's own deposition leaves 0 K of rev-vdW-DF2's window if its carbon can also become graphite with no barrier. At 400 °C rev-vdW-DF2 favours solid C after Ru(CH2CHCH2)2(cod), by 0.85 eV an atom. The model keeps such atoms on top, for another dose to remove, so a real film may be less pure, or that solid. The precursor's carbon has no sink in the model's main runs, so any that stays shuts the face, and limits the growth by assumption. A lack of deposition by the precursor alone, or a window's upper end, is therefore no sign that it's stable. In the other limit, if its carbon can also become graphite with no barrier, which may be too easy, the precursor alone first goes on depositing at 350 °C in rev-vdW-DF2.", "rev-vdW-DF2": 25.0, "optB88-vdW": 25.0, "RPBE": 0.0}, {"member": "Ru(CH2CHCHCH2)(CO)3", "note": "With shared crowding, 0 K. The precursor's own deposition leaves 0 K of rev-vdW-DF2's window if its carbon can also become graphite with no barrier. At 400 °C rev-vdW-DF2 favours solid C after Ru(CH2CHCHCH2)(CO)3, by 1.00 eV an atom. The model keeps such atoms on top, for another dose to remove, so a real film may be less pure, or that solid. As the precursor lands, a ligand already lets go of much of its hold on the metal, so its binding includes that, and its first barriers aren't those of the whole molecule. Whether a search finds such a form is partly chance, and can make similar precursors' binding differ by over 2 eV. The precursor's carbon has no sink in the model's main runs, so any that stays shuts the face, and limits the growth by assumption. A lack of deposition by the precursor alone, or a window's upper end, is therefore no sign that it's stable. In the other limit, if its carbon can also become graphite with no barrier, which may be too easy, the precursor alone first goes on depositing at 250 °C in rev-vdW-DF2.", "RPBE": 0.0}, {"member": "Ru(CH2CHCHCH2)(PhEt)", "note": "With shared crowding, 0 K. The precursor's own deposition leaves 0 K of rev-vdW-DF2's window if its carbon can also become graphite with no barrier. At 400 °C rev-vdW-DF2 favours solid C after Ru(CH2CHCHCH2)(PhEt), by 0.87 eV an atom. The model keeps such atoms on top, for another dose to remove, so a real film may be less pure, or that solid. As the precursor lands, a ligand already lets go of much of its hold on the metal, so its binding includes that, and its first barriers aren't those of the whole molecule. Whether a search finds such a form is partly chance, and can make similar precursors' binding differ by over 2 eV. The precursor's carbon has no sink in the model's main runs, so any that stays shuts the face, and limits the growth by assumption. A lack of deposition by the precursor alone, or a window's upper end, is therefore no sign that it's stable. In the other limit, if its carbon can also become graphite with no barrier, which may be too easy, the precursor alone first goes on depositing at 200 °C in rev-vdW-DF2.", "rev-vdW-DF2": 25.0, "optB88-vdW": 25.0}, {"member": "Ru(CH3)Cp(CO)2", "note": "With shared crowding, 0 K. The precursor's own deposition leaves 0 K of rev-vdW-DF2's window if its carbon can also become graphite with no barrier. At 400 °C, in most or all of the last cycles, rev-vdW-DF2 favours solid C after Ru(CH3)Cp(CO)2, by 1.07 eV an atom. The model keeps such atoms on top, for another dose to remove, so a real film may be less pure, or that solid. The precursor's carbon has no sink in the model's main runs, so any that stays shuts the face, and limits the growth by assumption. A lack of deposition by the precursor alone, or a window's upper end, is therefore no sign that it's stable. In the other limit, if its carbon can also become graphite with no barrier, which may be too easy, the precursor alone first goes on depositing at 400 °C in rev-vdW-DF2. At 400 °C in rev-vdW-DF2; 350 to 400 °C in optB88-vdW the cycles don't settle, but swing, and their mean is given. Such swings need the model's uniform layer, and may not be real.", "rev-vdW-DF2": 25.0, "optB88-vdW": 25.0, "RPBE": 0.0}, {"member": "Ru(CO)5", "note": "The precursor's carbon has no sink in the model's main runs, so any that stays shuts the face, and limits the growth by assumption. A lack of deposition by the precursor alone, or a window's upper end, is therefore no sign that it's stable. In the other limit, if its carbon can also become graphite with no barrier, which may be too easy, the precursor alone first goes on depositing at 75 °C in rev-vdW-DF2.", "rev-vdW-DF2": 0.0, "optB88-vdW": 0.0, "RPBE": 0.0}, {"member": "Ru(EtCp)(dmpd)", "note": "With shared crowding, 0 K. The precursor's own deposition leaves 0 K of rev-vdW-DF2's window if its carbon can also become graphite with no barrier. At 400 °C rev-vdW-DF2 favours solid C after Ru(EtCp)(dmpd), by 0.79 eV an atom. The model keeps such atoms on top, for another dose to remove, so a real film may be less pure, or that solid. The precursor's carbon has no sink in the model's main runs, so any that stays shuts the face, and limits the growth by assumption. A lack of deposition by the precursor alone, or a window's upper end, is therefore no sign that it's stable. In the other limit, if its carbon can also become graphite with no barrier, which may be too easy, the precursor alone first goes on depositing at 250 °C in rev-vdW-DF2. At 325 °C in rev-vdW-DF2; 325 °C in r²SCAN+rVV10 the cycles don't settle, but swing, and their mean is given. Such swings need the model's uniform layer, and may not be real.", "rev-vdW-DF2": 25.0, "optB88-vdW": 25.0, "RPBE": 0.0}, {"member": "Ru(EtCp)2", "note": "With shared crowding, 0 K. The precursor's own deposition leaves 0 K of rev-vdW-DF2's window if its carbon can also become graphite with no barrier. At 400 °C rev-vdW-DF2 favours solid C after Ru(EtCp)2, by 0.67 eV an atom. The model keeps such atoms on top, for another dose to remove, so a real film may be less pure, or that solid. The precursor's carbon has no sink in the model's main runs, so any that stays shuts the face, and limits the growth by assumption. A lack of deposition by the precursor alone, or a window's upper end, is therefore no sign that it's stable. In the other limit, if its carbon can also become graphite with no barrier, which may be too easy, the precursor alone first goes on depositing at 250 °C in rev-vdW-DF2.", "rev-vdW-DF2": 25.0, "optB88-vdW": 25.0, "RPBE": 0.0}, {"member": "Ru(Me-amd)2(CO)2", "note": "With shared crowding, 0 K. The precursor's own deposition leaves 0 K of rev-vdW-DF2's window if its carbon can also become graphite with no barrier. At 400 °C rev-vdW-DF2 favours solid C after Ru(Me-amd)2(CO)2, by 0.97 eV an atom. The model keeps such atoms on top, for another dose to remove, so a real film may be less pure, or that solid. As the precursor lands, a ligand already lets go of much of its hold on the metal, so its binding includes that, and its first barriers aren't those of the whole molecule. Whether a search finds such a form is partly chance, and can make similar precursors' binding differ by over 2 eV. The precursor's carbon has no sink in the model's main runs, so any that stays shuts the face, and limits the growth by assumption. A lack of deposition by the precursor alone, or a window's upper end, is therefore no sign that it's stable. In the other limit, if its carbon can also become graphite with no barrier, which may be too easy, the precursor alone first goes on depositing at 175 °C in rev-vdW-DF2.", "RPBE": 0.0}, {"member": "Ru(MeCp)2", "note": "The precursor's carbon has no sink in the model's main runs, so any that stays shuts the face, and limits the growth by assumption. A lack of deposition by the precursor alone, or a window's upper end, is therefore no sign that it's stable. In the other limit, if its carbon can also become graphite with no barrier, which may be too easy, the precursor alone first goes on depositing at 375 °C in rev-vdW-DF2.", "rev-vdW-DF2": 0.0, "optB88-vdW": 0.0, "RPBE": 0.0}, {"member": "Ru(PF3)5", "rev-vdW-DF2": 0.0, "optB88-vdW": 0.0, "RPBE": 0.0}, {"member": "Ru(PhEt)(chd)", "note": "With shared crowding, 0 K. The precursor's own deposition leaves 0 K of rev-vdW-DF2's window if its carbon can also become graphite with no barrier. At 400 °C rev-vdW-DF2 favours solid C after Ru(PhEt)(chd), by 0.87 eV an atom. The model keeps such atoms on top, for another dose to remove, so a real film may be less pure, or that solid. The precursor's carbon has no sink in the model's main runs, so any that stays shuts the face, and limits the growth by assumption. A lack of deposition by the precursor alone, or a window's upper end, is therefore no sign that it's stable. In the other limit, if its carbon can also become graphite with no barrier, which may be too easy, the precursor alone first goes on depositing at 225 °C in rev-vdW-DF2. At 425 °C in r²SCAN+rVV10; 375 °C in optB88-vdW the cycles don't settle, but swing, and their mean is given. Such swings need the model's uniform layer, and may not be real.", "rev-vdW-DF2": 25.0, "optB88-vdW": 25.0, "RPBE": 0.0}, {"member": "Ru(acac)2(CO)2", "note": "With shared crowding, 0 K. The precursor's own deposition leaves 0 K of rev-vdW-DF2's window if its carbon can also become graphite with no barrier. At 400 °C rev-vdW-DF2 favours solid C after Ru(acac)2(CO)2, by 0.89 eV an atom. The model keeps such atoms on top, for another dose to remove, so a real film may be less pure, or that solid. The precursor's carbon has no sink in the model's main runs, so any that stays shuts the face, and limits the growth by assumption. A lack of deposition by the precursor alone, or a window's upper end, is therefore no sign that it's stable. In the other limit, if its carbon can also become graphite with no barrier, which may be too easy, the precursor alone first goes on depositing at 175 °C in rev-vdW-DF2.", "RPBE": 0.0}, {"member": "Ru(acac)3", "note": "With shared crowding, 0 K. The precursor's own deposition leaves 0 K of rev-vdW-DF2's window if its carbon can also become graphite with no barrier. At 400 °C rev-vdW-DF2 favours solid C after Ru(acac)3, by 0.80 eV an atom. The model keeps such atoms on top, for another dose to remove, so a real film may be less pure, or that solid. The precursor's carbon has no sink in the model's main runs, so any that stays shuts the face, and limits the growth by assumption. A lack of deposition by the precursor alone, or a window's upper end, is therefore no sign that it's stable. In the other limit, if its carbon can also become graphite with no barrier, which may be too easy, the precursor alone first goes on depositing at 175 °C in rev-vdW-DF2.", "RPBE": 0.0}, {"member": "Ru(chd)(CO)3", "note": "The precursor's carbon has no sink in the model's main runs, so any that stays shuts the face, and limits the growth by assumption. A lack of deposition by the precursor alone, or a window's upper end, is therefore no sign that it's stable.", "rev-vdW-DF2": 0.0, "optB88-vdW": 0.0, "RPBE": 0.0}, {"member": "Ru(cod)(CO)3", "note": "With shared crowding, 0 K. The precursor's own deposition leaves 0 K of rev-vdW-DF2's window if its carbon can also become graphite with no barrier. At 400 °C rev-vdW-DF2 favours solid C after Ru(cod)(CO)3, by 1.04 eV an atom. The model keeps such atoms on top, for another dose to remove, so a real film may be less pure, or that solid. The precursor's carbon has no sink in the model's main runs, so any that stays shuts the face, and limits the growth by assumption. A lack of deposition by the precursor alone, or a window's upper end, is therefore no sign that it's stable. In the other limit, if its carbon can also become graphite with no barrier, which may be too easy, the precursor alone first goes on depositing at 325 °C in rev-vdW-DF2. At 325 °C in rev-vdW-DF2; 400 °C in optB88-vdW the cycles don't settle, but swing, and their mean is given. Such swings need the model's uniform layer, and may not be real.", "rev-vdW-DF2": 25.0, "optB88-vdW": 0.0, "RPBE": 0.0}, {"member": "Ru(cymene)(chd)", "note": "With shared crowding, 0 K. The precursor's own deposition leaves 0 K of rev-vdW-DF2's window if its carbon can also become graphite with no barrier. At 400 °C rev-vdW-DF2 favours solid C after Ru(cymene)(chd), by 0.85 eV an atom. The model keeps such atoms on top, for another dose to remove, so a real film may be less pure, or that solid. The precursor's carbon has no sink in the model's main runs, so any that stays shuts the face, and limits the growth by assumption. A lack of deposition by the precursor alone, or a window's upper end, is therefore no sign that it's stable. In the other limit, if its carbon can also become graphite with no barrier, which may be too easy, the precursor alone first goes on depositing at 250 °C in rev-vdW-DF2.", "rev-vdW-DF2": 25.0, "optB88-vdW": 25.0, "RPBE": 0.0}, {"member": "Ru(cymene)(tmm)", "note": "With shared crowding, 0 K. The precursor's own deposition leaves 0 K of rev-vdW-DF2's window if its carbon can also become graphite with no barrier. At 400 °C rev-vdW-DF2 favours solid C after Ru(cymene)(tmm), by 0.79 eV an atom. The model keeps such atoms on top, for another dose to remove, so a real film may be less pure, or that solid. The precursor's carbon has no sink in the model's main runs, so any that stays shuts the face, and limits the growth by assumption. A lack of deposition by the precursor alone, or a window's upper end, is therefore no sign that it's stable. In the other limit, if its carbon can also become graphite with no barrier, which may be too easy, the precursor alone first goes on depositing at 250 °C in rev-vdW-DF2.", "rev-vdW-DF2": 25.0, "RPBE": 0.0}, {"member": "Ru(dmbd)(CO)3", "note": "The precursor's own deposition leaves 0 K of rev-vdW-DF2's window if its carbon can also become graphite with no barrier. At 400 °C rev-vdW-DF2 favours solid C after Ru(dmbd)(CO)3, by 1.08 eV an atom. The model keeps such atoms on top, for another dose to remove, so a real film may be less pure, or that solid. The precursor's carbon has no sink in the model's main runs, so any that stays shuts the face, and limits the growth by assumption. A lack of deposition by the precursor alone, or a window's upper end, is therefore no sign that it's stable. In the other limit, if its carbon can also become graphite with no barrier, which may be too easy, the precursor alone first goes on depositing at 275 °C in rev-vdW-DF2.", "RPBE": 0.0}, {"member": "Ru(dmpd)2", "note": "With shared crowding, 0 K. The precursor's own deposition leaves 0 K of rev-vdW-DF2's window if its carbon can also become graphite with no barrier. At 400 °C rev-vdW-DF2 favours solid C after Ru(dmpd)2, by 1.02 eV an atom. The model keeps such atoms on top, for another dose to remove, so a real film may be less pure, or that solid. The precursor's carbon has no sink in the model's main runs, so any that stays shuts the face, and limits the growth by assumption. A lack of deposition by the precursor alone, or a window's upper end, is therefore no sign that it's stable. In the other limit, if its carbon can also become graphite with no barrier, which may be too easy, the precursor alone first goes on depositing at 200 °C in rev-vdW-DF2.", "RPBE": 0.0}, {"member": "Ru(hfac)2(CO)2", "note": "With shared crowding, 0 K. At 400 °C rev-vdW-DF2 favours solid C after Ru(hfac)2(CO)2, by 0.33 eV an atom. The model keeps such atoms on top, for another dose to remove, so a real film may be less pure, or that solid. The precursor's carbon has no sink in the model's main runs, so any that stays shuts the face, and limits the growth by assumption. A lack of deposition by the precursor alone, or a window's upper end, is therefore no sign that it's stable. In the other limit, if its carbon can also become graphite with no barrier, which may be too easy, the precursor alone still stops up to 650 °C in rev-vdW-DF2. Other residues, or fragments that don't reach bare C, can still shut the face, so that is no sign of stability either.", "RPBE": 0.0}, {"member": "Ru(tmm)(CO)3", "note": "With shared crowding, 0 K. The precursor's own deposition leaves 0 K of rev-vdW-DF2's window if its carbon can also become graphite with no barrier. At 375 °C rev-vdW-DF2 favours solid C after Ru(tmm)(CO)3, by 1.13 eV an atom. The model keeps such atoms on top, for another dose to remove, so a real film may be less pure, or that solid. The precursor's carbon has no sink in the model's main runs, so any that stays shuts the face, and limits the growth by assumption. A lack of deposition by the precursor alone, or a window's upper end, is therefore no sign that it's stable. In the other limit, if its carbon can also become graphite with no barrier, which may be too easy, the precursor alone first goes on depositing at 300 °C in rev-vdW-DF2.", "rev-vdW-DF2": 25.0, "optB88-vdW": 0.0, "RPBE": 0.0}, {"member": "Ru3(CO)12", "note": "The precursor's carbon has no sink in the model's main runs, so any that stays shuts the face, and limits the growth by assumption. A lack of deposition by the precursor alone, or a window's upper end, is therefore no sign that it's stable.", "rev-vdW-DF2": 0.0, "optB88-vdW": 0.0, "RPBE": 0.0}, {"member": "RuCl4", "note": "RuCl3 (which is assumed to be as volatile as RuI3) leaves as fast as its vapour pressure in the model allows at 400 to 600 °C in rev-vdW-DF2; 350 to 600 °C in r²SCAN+rVV10; 425 to 650 °C in optB88-vdW. That rate is an upper bound, and the pressure can be several powers of ten off, so any etching, onset or end of growth there is unsure. Each functional takes free RuCl4 at its own lowest spin, with 0 unpaired electrons in rev-vdW-DF2, but 4 in r²SCAN+rVV10. On the face they all began from rev-vdW-DF2's spin, so one that favours another may bind it too weakly, by up to several tenths of an eV.", "rev-vdW-DF2": 0.0, "optB88-vdW": 0.0, "RPBE": 125.0}, {"member": "RuCp2", "note": "With shared crowding, 0 K. The precursor's own deposition leaves 0 K of rev-vdW-DF2's window if its carbon can also become graphite with no barrier. At 400 °C, in most or all of the last cycles, rev-vdW-DF2 favours solid C after RuCp2, by 0.91 eV an atom. The model keeps such atoms on top, for another dose to remove, so a real film may be less pure, or that solid. The precursor's carbon has no sink in the model's main runs, so any that stays shuts the face, and limits the growth by assumption. A lack of deposition by the precursor alone, or a window's upper end, is therefore no sign that it's stable. In the other limit, if its carbon can also become graphite with no barrier, which may be too easy, the precursor alone first goes on depositing at 375 °C in rev-vdW-DF2. At 400 °C in rev-vdW-DF2; 375 to 425 °C in optB88-vdW the cycles don't settle, but swing, and their mean is given. Such swings need the model's uniform layer, and may not be real.", "rev-vdW-DF2": 25.0, "optB88-vdW": 0.0, "RPBE": 0.0}, {"member": "RuF5", "note": "With shared crowding, 0 K. At 150 °C rev-vdW-DF2 favours solid RuO2 after RuF5, by 0.06 eV an atom. The model keeps such atoms on top, for another dose to remove, so a real film may be less pure, or that solid. That rate is an upper bound, and the pressure can be several powers of ten off, so any etching, onset or end of growth there is unsure. At 125 °C in rev-vdW-DF2 the face grows under a layer of RuF3*, whose volatility is assumed and whose size is rough, so that growth may be false.", "optB88-vdW": 25.0, "RPBE": 0.0}, {"member": "RuH2(PF3)4", "rev-vdW-DF2": 0.0, "optB88-vdW": 0.0, "RPBE": 0.0}, {"member": "RuO4", "note": "With shared crowding, 175 K. At 325 °C rev-vdW-DF2 favours solid RuO2 after RuO4, by 0.19 eV an atom. The model keeps such atoms on top, for another dose to remove, so a real film may be less pure, or that solid. RuO3 leaves as fast as its vapour pressure in the model allows at 425 to 650 °C in rev-vdW-DF2; 625 to 650 °C in r²SCAN+rVV10; 450 to 650 °C in optB88-vdW. That rate is an upper bound, and the pressure can be several powers of ten off, so any etching, onset or end of growth there is unsure. Up to 400 °C the film is etched as RuO3 in only some functionals (375 to 400 °C in RPBE), so that may be their error. At 375 °C that gas's vapour pressure is about 1e-7 Pa in rev-vdW-DF2, 1e-12 Pa in r²SCAN+rVV10, 1e-7 Pa in optB88-vdW and 1e4 Pa in RPBE.", "rev-vdW-DF2": 200.0, "optB88-vdW": 250.0, "RPBE": 0.0}, {"member": "RuOF4", "note": "At 375 °C rev-vdW-DF2 favours solid RuO2 after RuOF4, by 0.37 eV an atom. The model keeps such atoms on top, for another dose to remove, so a real film may be less pure, or that solid. That rate is an upper bound, and the pressure can be several powers of ten off, so any etching, onset or end of growth there is unsure. At 150 °C in optB88-vdW the cycles don't settle, but swing, and their mean is given. Such swings need the model's uniform layer, and may not be real. Up to 400 °C the film is etched as RuOF3 (which is assumed to be as volatile as MoOF3) in only some functionals (350 to 400 °C in RPBE), so that may be their error.", "RPBE": 0.0}, {"member": "[RuCl2(CO)3]2", "note": "With shared crowding, 0 K. At 275 °C rev-vdW-DF2 favours solid RuO2 after [RuCl2(CO)3]2, by 0.04 eV an atom. The model keeps such atoms on top, for another dose to remove, so a real film may be less pure, or that solid. The precursor's carbon has no sink in the model's main runs, so any that stays shuts the face, and limits the growth by assumption. A lack of deposition by the precursor alone, or a window's upper end, is therefore no sign that it's stable. In the other limit, if its carbon can also become graphite with no barrier, which may be too easy, the precursor alone first goes on depositing at 300 °C in rev-vdW-DF2. RuCl3 (which is assumed to be as volatile as RuI3) leaves as fast as its vapour pressure in the model allows at 425 to 475 °C in rev-vdW-DF2; 375 to 550 °C in r²SCAN+rVV10; 425 to 525 °C in optB88-vdW. That rate is an upper bound, and the pressure can be several powers of ten off, so any etching, onset or end of growth there is unsure."}]}]}